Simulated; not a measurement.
{"series": "Thermal ALD on Mo(110) with CH3CH(CH3)OH", "what_changes": "the metal's precursor", "about": "These values are gathered from the members' own records, and the series may have further members that aren't given here. A pair of members is compared in the methods that have both. The methods disagree on it if two put it in opposite orders, each by more than any stated margin, and it's otherwise too close to tell if one is within that margin. Signs are counted likewise. A percentage is null where the mean size is within the margin. Agreement between methods doesn't show that they're right.", "quantities": [{"quantity": "the lowest temperature at which the film grows, limited or not, in K", "methods_and_checks": ["Our own mean-field simulations of thermal ALD on one face of the film, every 25 °C from 50 to 650 °C, with rate constants from plane-wave DFT: rev-vdW-DF2's structures and vibrations, and each functional's single points. Doses are 10 Pa of the precursor for 2 s and 100 Pa of each co-reactant for 10 s. optB88-vdW is close kin to rev-vdW-DF2, and RPBE has no dispersion, which can give a molecule a false barrier to landing. The model has only the film's own surface and buries free carbon only where a quantity says so, so it can miss the decomposition that ends a real window. It assumes that by-products never return, so that an uphill cycle can run, that a dose of Si or B limits itself, and that just one layer of a compound film can react in a cycle, and mixes freely. It also assumes that H and a co-reactant's own species don't crowd the precursor's, though in DFT's layers they do. Many windows rest on that, so a note gives rev-vdW-DF2's value with shared crowding where it differs. Each cycle has its own list of steps, whose choice can change a carbon-bearing precursor's growth hundreds of times, and decide whether there is any. A full layer can jam, since a step's products need their whole size in it, which can give a false lack of growth. Growth can be very sensitive to those sizes: making one residue 7% smaller cut one cycle's a hundredfold, and giving fragments that differ only in H their own sizes, in place of one, moved some onsets by over 200 K, in several functionals alike. Growth counts as the film's where it's near its composition, the precursor doesn't go on depositing with its residues, and no one foreign solid stays favoured, with over one atom a nm² of its foreign elements on the face, through all the doses (in unlimited growth, the precursor's) of the last cycle, or of most of the last ones where they swing. One usually is after some dose, so a real film may be impure. Growth doesn't count as self-limited where a longer dose of the precursor, or of a co-reactant with Al or Zn, was found to raise the deposit steeply, to several layers. All four functionals put every checked deposition from a halide, a carbonyl or RuO4 too far uphill, by about half of its enthalpy's mean size, so a lack of growth, or etching, may be false even where they agree. This model missed our pass mark against published processes (70% of each outcome right, and temperatures within 50 K, better than guessing their median and 75% in order). So did an earlier version, whose cases guided its changes. It ran at its own doses, on flat faces, and is fitted to no case, but wasn't built blind to any. Growth counted, self-limited or not, at any temperature that the paper tried, unless one foreign solid stayed favoured. The figures are rev-vdW-DF2's. Its new cases are too few for a pass. Of 6 processes that grew the metal, it grew it in 3, but all of those are just old cases with one more dose. In 6 that grew an oxide or a nitride, it grew no metal, but nothing else either. For 7 precursors, its temperatures of decomposition were a mean 219 K from the published ones (42% of the absolute temperature; +162 K with its sign), or 120 K (23%; +40 K) if their carbon can become graphite, against 85 K for guessing their median. Many of the published ones are only upper bounds, and one is disputed. On the old cases, which are no test of the changes, it grew the metal in 19 of the 24 that did (RPBE in 4, and rev-vdW-DF2 in 2 if every adsorbate crowds every other), and wrongly in 3 of the 11 that didn't. It was off by 78 K (16%; +58 K) in 18 lowest reported temperatures of growth, against 47 K for guessing, and by 267 K (50%; +255 K) in 8 of decomposition, or 126 K (24%; +37 K) with graphite, against 86 K. Temperatures outside 50 to 650 °C count as those ends, and without graphite 9 of the 15 precursors didn't decompose below 650 °C. Most of the processes that grew the metal burn the ligands of Ru, Rh or Ir, and none confirms the model's growth from a chloride, or of a silicide or an aluminide. The model also missed our pass mark on published processes for Co, Cu, Ni, Pt, W and four nitrides, with no silicide or aluminide among them. They were listed beforehand, but the model was then changed after runs on closely related cycles, and a few weren't calculated. In rev-vdW-DF2 it grew the metal in 13 of 15 that did (7 if every adsorbate crowds every other, and 4 in RPBE), though two of those were only a Cu precursor's own decomposition. The count stayed at 13 until more of nitrogen's steps were added, which made it 14, but that came after these results had been seen, so the gain is no test. It grew the metal in just 2 of 12 more that had been set aside as poorer tests. It grew a conducting nitride in 2 of 10 that did, and only from 450 °C. Of 28 that gave an oxide, another nitride or nothing, it wrongly grew the conductor in 11 (4 with that crowding), and nothing in 14. With O₂ or O₃ as the only co-reactant, all 12 processes of Co, Cu, Ni and W really gave oxides, but it gave the metal in 7. It was off by a mean 122 K (23% of the absolute temperature; +89 K with its sign) in 11 lowest reported temperatures of growth, most of all on the nitrides, against 79 K for guessing their median. In 11 temperatures of decomposition, many only bounds and none on Cu or Ni, it was off by 264 K (51%; +264 K), or 135 K (26%; +84 K) with graphite, against 66 K. Those figures count as 650 °C the 2 that didn't grow below that, and the 7 that didn't decompose (1 with graphite)."], "members": [{"member": "Mo((CH3)3CN)2(N(CH3)2)2", "note": "None up to 923 K in rev-vdW-DF2, r²SCAN+rVV10, optB88-vdW and RPBE. The precursor's carbon has no sink in the model's main runs, so any that stays shuts the face, and limits the growth by assumption. A lack of deposition by the precursor alone, or a window's upper end, is therefore no sign that it's stable. In the other limit, if its carbon can also become graphite with no barrier, which may be too easy, the precursor alone first goes on depositing at 550 °C in rev-vdW-DF2. Only bare C atoms and chains become graphite, so any other fragments can jam the face, and delay that by over 100 K. Near or below the simulated amounts of C*, DFT's layers rebuild the face or react, so their saturation is unsure, and a real face may go on reacting."}, {"member": "Mo((CH3)3CN)2Cl2", "note": "None up to 923 K in rev-vdW-DF2, r²SCAN+rVV10, optB88-vdW and RPBE. The precursor's carbon has no sink in the model's main runs, so any that stays shuts the face, and limits the growth by assumption. A lack of deposition by the precursor alone, or a window's upper end, is therefore no sign that it's stable. In the other limit, if its carbon can also become graphite with no barrier, which may be too easy, the precursor alone first goes on depositing at 625 °C in rev-vdW-DF2. Only bare C atoms and chains become graphite, so any other fragments can jam the face, and delay that by over 100 K."}, {"member": "Mo(C6H6)(CO)3", "note": "None up to 923 K in rev-vdW-DF2, r²SCAN+rVV10, optB88-vdW and RPBE. In optB88-vdW it may lie at a temperature above 673 K whose equations couldn't be integrated. The cycles already deposit from 373 K in RPBE (solid Mo2C), and only the favouring of that solid keeps this from counting. How much of it would form wasn't calculated. The precursor's carbon has no sink in the model's main runs, so any that stays shuts the face, and limits the growth by assumption. A lack of deposition by the precursor alone, or a window's upper end, is therefore no sign that it's stable. In the other limit, if its carbon can also become graphite with no barrier, which may be too easy, the precursor alone first goes on depositing at 225 °C in rev-vdW-DF2. Only bare C atoms and chains become graphite, so any other fragments can jam the face, and delay that by over 100 K. Growth counts as self-limited at 425, 500 to 525 and 575 to 600 °C in optB88-vdW; 200 to 325 °C in RPBE, though it's unlimited at a lower temperature. Only thresholds tell the two apart, so it may still rise in step with the dose."}, {"member": "Mo(C6H6)2", "note": "None up to 923 K in rev-vdW-DF2, r²SCAN+rVV10, optB88-vdW and RPBE. How much of it would form wasn't calculated. The precursor's carbon has no sink in the model's main runs, so any that stays shuts the face, and limits the growth by assumption. A lack of deposition by the precursor alone, or a window's upper end, is therefore no sign that it's stable. In the other limit, if its carbon can also become graphite with no barrier, which may be too easy, the precursor alone first goes on depositing at 150 °C in rev-vdW-DF2. Only bare C atoms and chains become graphite, so any other fragments can jam the face, and delay that by over 100 K. Growth counts as self-limited at 175 °C in RPBE, though it's unlimited at a lower temperature. Only thresholds tell the two apart, so it may still rise in step with the dose. "}, {"member": "Mo(CH2CHCH2)4", "note": "None up to 923 K in rev-vdW-DF2, r²SCAN+rVV10, optB88-vdW and RPBE. As the precursor lands, a ligand already lets go of much of its hold on the metal, so its binding includes that, and its first barriers aren't those of the whole molecule. Whether a search finds such a form is partly chance, and can make similar precursors' binding differ by over 2 eV. The precursor's carbon has no sink in the model's main runs, so any that stays shuts the face, and limits the growth by assumption. A lack of deposition by the precursor alone, or a window's upper end, is therefore no sign that it's stable. In the other limit, if its carbon can also become graphite with no barrier, which may be too easy, the precursor alone first goes on depositing at 225 °C in rev-vdW-DF2. Only bare C atoms and chains become graphite, so any other fragments can jam the face, and delay that by over 100 K."}, {"member": "Mo(CH2CHCH2)Cp(CO)2", "note": "None up to 923 K in rev-vdW-DF2, r²SCAN+rVV10, optB88-vdW and RPBE. As the precursor lands, a ligand already lets go of much of its hold on the metal, so its binding includes that, and its first barriers aren't those of the whole molecule. Whether a search finds such a form is partly chance, and can make similar precursors' binding differ by over 2 eV. The precursor's carbon has no sink in the model's main runs, so any that stays shuts the face, and limits the growth by assumption. A lack of deposition by the precursor alone, or a window's upper end, is therefore no sign that it's stable. In the other limit, if its carbon can also become graphite with no barrier, which may be too easy, the precursor alone first goes on depositing at 525 °C in rev-vdW-DF2. Only bare C atoms and chains become graphite, so any other fragments can jam the face, and delay that by over 100 K."}, {"member": "Mo(CH2CHCHCH2)3", "note": "None up to 923 K in rev-vdW-DF2, r²SCAN+rVV10, optB88-vdW and RPBE. As the precursor lands, a ligand already lets go of much of its hold on the metal, so its binding includes that, and its first barriers aren't those of the whole molecule. Whether a search finds such a form is partly chance, and can make similar precursors' binding differ by over 2 eV. The precursor's carbon has no sink in the model's main runs, so any that stays shuts the face, and limits the growth by assumption. A lack of deposition by the precursor alone, or a window's upper end, is therefore no sign that it's stable. In the other limit, if its carbon can also become graphite with no barrier, which may be too easy, the precursor alone first goes on depositing at 125 °C in rev-vdW-DF2. Only bare C atoms and chains become graphite, so any other fragments can jam the face, and delay that by over 100 K."}, {"member": "Mo(CO)6", "note": "None up to 923 K in rev-vdW-DF2, r²SCAN+rVV10, optB88-vdW and RPBE. How much of it would form wasn't calculated. The precursor's carbon has no sink in the model's main runs, so any that stays shuts the face, and limits the growth by assumption. A lack of deposition by the precursor alone, or a window's upper end, is therefore no sign that it's stable. In the other limit, if its carbon can also become graphite with no barrier, which may be too easy, the precursor alone first goes on depositing at 125 °C in rev-vdW-DF2. Only bare C atoms and chains become graphite, so any other fragments can jam the face, and delay that by over 100 K. Near or below the simulated amounts of O*, DFT's layers rebuild the face or react, so their saturation is unsure, and a real face may go on reacting."}, {"member": "Mo(N(CH3)2)4", "note": "None up to 923 K in rev-vdW-DF2, r²SCAN+rVV10, optB88-vdW and RPBE. The precursor's carbon has no sink in the model's main runs, so any that stays shuts the face, and limits the growth by assumption. A lack of deposition by the precursor alone, or a window's upper end, is therefore no sign that it's stable. In the other limit, if its carbon can also become graphite with no barrier, which may be too easy, the precursor alone first goes on depositing at 525 °C in rev-vdW-DF2. Only bare C atoms and chains become graphite, so any other fragments can jam the face, and delay that by over 100 K."}, {"member": "Mo(PF3)6", "note": "None up to 923 K in rev-vdW-DF2, r²SCAN+rVV10, optB88-vdW and RPBE."}, {"member": "Mo(PhEt)2", "note": "None up to 923 K in rev-vdW-DF2, r²SCAN+rVV10, optB88-vdW and RPBE. The precursor's carbon has no sink in the model's main runs, so any that stays shuts the face, and limits the growth by assumption. A lack of deposition by the precursor alone, or a window's upper end, is therefore no sign that it's stable. In the other limit, if its carbon can also become graphite with no barrier, which may be too easy, the precursor alone first goes on depositing at 200 °C in rev-vdW-DF2. Only bare C atoms and chains become graphite, so any other fragments can jam the face, and delay that by over 100 K."}, {"member": "Mo(PhMe)2", "note": "None up to 923 K in rev-vdW-DF2, r²SCAN+rVV10, optB88-vdW and RPBE. The precursor's carbon has no sink in the model's main runs, so any that stays shuts the face, and limits the growth by assumption. A lack of deposition by the precursor alone, or a window's upper end, is therefore no sign that it's stable. In the other limit, if its carbon can also become graphite with no barrier, which may be too easy, the precursor alone first goes on depositing at 100 °C in rev-vdW-DF2. Only bare C atoms and chains become graphite, so any other fragments can jam the face, and delay that by over 100 K."}, {"member": "Mo(acac)3", "note": "None up to 923 K in rev-vdW-DF2, r²SCAN+rVV10, optB88-vdW and RPBE. As the precursor lands, a ligand already lets go of much of its hold on the metal, so its binding includes that, and its first barriers aren't those of the whole molecule. Whether a search finds such a form is partly chance, and can make similar precursors' binding differ by over 2 eV. The precursor's carbon has no sink in the model's main runs, so any that stays shuts the face, and limits the growth by assumption. A lack of deposition by the precursor alone, or a window's upper end, is therefore no sign that it's stable. In the other limit, if its carbon can also become graphite with no barrier, which may be too easy, the precursor alone first goes on depositing at 625 °C in rev-vdW-DF2. Only bare C atoms and chains become graphite, so any other fragments can jam the face, and delay that by over 100 K."}, {"member": "MoBr4", "note": "None up to 923 K in RPBE. The cycles already deposit from 748 K in optB88-vdW (solid MoBr2), and only the favouring of that solid keeps this from counting. How much of it would form wasn't calculated. Up to 400 °C the film is etched as MoBr3 in only some functionals (375 to 400 °C in RPBE), so that may be their error. At 375 °C that gas's vapour pressure is about 1e-4 Pa in rev-vdW-DF2, 1e-6 Pa in r²SCAN+rVV10, 1e-5 Pa in optB88-vdW and 1e7 Pa in RPBE.", "rev-vdW-DF2": 723.0, "r²SCAN+rVV10": 823.0, "optB88-vdW": 773.0}, {"member": "MoCl4", "note": "None up to 923 K in rev-vdW-DF2, r²SCAN+rVV10, optB88-vdW and RPBE. Up to 400 °C the film is etched as MoCl3 in only some functionals (375 to 400 °C in RPBE), so that may be their error. At 375 °C that gas's vapour pressure is about 1e-4 Pa in rev-vdW-DF2, 1e-5 Pa in r²SCAN+rVV10, 1e-5 Pa in optB88-vdW and 1e8 Pa in RPBE."}, {"member": "MoCl5", "note": "None up to 923 K in rev-vdW-DF2, r²SCAN+rVV10, optB88-vdW and RPBE. MoCl4 leaves as fast as its vapour pressure in the model allows at 50 °C in optB88-vdW. That rate is an upper bound, and the pressure can be several powers of ten off, so any etching, onset or end of growth there is unsure. Up to 400 °C the film is etched as MoCl4 in only some functionals (400 °C in RPBE), so that may be their error."}, {"member": "MoCp(CO)2(NO)", "note": "None up to 923 K in rev-vdW-DF2, r²SCAN+rVV10, optB88-vdW and RPBE. The precursor's carbon has no sink in the model's main runs, so any that stays shuts the face, and limits the growth by assumption. A lack of deposition by the precursor alone, or a window's upper end, is therefore no sign that it's stable. In the other limit, if its carbon can also become graphite with no barrier, which may be too easy, the precursor alone first goes on depositing at 575 °C in rev-vdW-DF2. Only bare C atoms and chains become graphite, so any other fragments can jam the face, and delay that by over 100 K."}, {"member": "MoCp2Cl2", "note": "None up to 923 K in rev-vdW-DF2, r²SCAN+rVV10, optB88-vdW and RPBE. As the precursor lands, a ligand already lets go of much of its hold on the metal, so its binding includes that, and its first barriers aren't those of the whole molecule. Whether a search finds such a form is partly chance, and can make similar precursors' binding differ by over 2 eV. The precursor's carbon has no sink in the model's main runs, so any that stays shuts the face, and limits the growth by assumption. A lack of deposition by the precursor alone, or a window's upper end, is therefore no sign that it's stable. In the other limit, if its carbon can also become graphite with no barrier, which may be too easy, the precursor alone first goes on depositing at 400 °C in rev-vdW-DF2. Only bare C atoms and chains become graphite, so any other fragments can jam the face, and delay that by over 100 K."}, {"member": "MoF5", "note": "None up to 923 K in rev-vdW-DF2 and RPBE. MoF4 leaves as fast as its vapour pressure in the model allows at 100 °C in rev-vdW-DF2; 175 to 225 °C in r²SCAN+rVV10; 150 to 175 °C in optB88-vdW. That rate is an upper bound, and the pressure can be several powers of ten off, so any etching, onset or end of growth there is unsure. Up to 400 °C the film is etched as MoF4 in only some functionals (350 to 400 °C in RPBE), so that may be their error.", "r²SCAN+rVV10": 448.0, "optB88-vdW": 423.0}, {"member": "MoF6", "note": "None up to 923 K in rev-vdW-DF2, r²SCAN+rVV10, optB88-vdW and RPBE."}, {"member": "MoH2(EtCp)2", "note": "None up to 923 K in rev-vdW-DF2, r²SCAN+rVV10, optB88-vdW and RPBE. The cycles already deposit from 398 K in RPBE (solid Mo2C), and only the favouring of that solid keeps this from counting. How much of it would form wasn't calculated. As the precursor lands, a ligand already lets go of much of its hold on the metal, so its binding includes that, and its first barriers aren't those of the whole molecule. Whether a search finds such a form is partly chance, and can make similar precursors' binding differ by over 2 eV. The precursor's carbon has no sink in the model's main runs, so any that stays shuts the face, and limits the growth by assumption. A lack of deposition by the precursor alone, or a window's upper end, is therefore no sign that it's stable. In the other limit, if its carbon can also become graphite with no barrier, which may be too easy, the precursor alone first goes on depositing at 200 °C in rev-vdW-DF2. Only bare C atoms and chains become graphite, so any other fragments can jam the face, and delay that by over 100 K."}, {"member": "MoH2Cp2", "note": "None up to 923 K in rev-vdW-DF2, r²SCAN+rVV10, optB88-vdW and RPBE. As the precursor lands, a ligand already lets go of much of its hold on the metal, so its binding includes that, and its first barriers aren't those of the whole molecule. Whether a search finds such a form is partly chance, and can make similar precursors' binding differ by over 2 eV. The precursor's carbon has no sink in the model's main runs, so any that stays shuts the face, and limits the growth by assumption. A lack of deposition by the precursor alone, or a window's upper end, is therefore no sign that it's stable. In the other limit, if its carbon can also become graphite with no barrier, which may be too easy, the precursor alone first goes on depositing at 75 °C in rev-vdW-DF2. Only bare C atoms and chains become graphite, so any other fragments can jam the face, and delay that by over 100 K."}, {"member": "MoHCp(CO)3", "note": "None up to 923 K in rev-vdW-DF2, r²SCAN+rVV10, optB88-vdW and RPBE. The precursor's carbon has no sink in the model's main runs, so any that stays shuts the face, and limits the growth by assumption. A lack of deposition by the precursor alone, or a window's upper end, is therefore no sign that it's stable. In the other limit, if its carbon can also become graphite with no barrier, which may be too easy, the precursor alone first goes on depositing at 250 °C in rev-vdW-DF2. Only bare C atoms and chains become graphite, so any other fragments can jam the face, and delay that by over 100 K."}, {"member": "MoI4", "note": "MoI3 leaves as fast as its vapour pressure in the model allows at 400 to 425 °C in rev-vdW-DF2; 425 to 525 °C in r²SCAN+rVV10; 425 to 450 °C in optB88-vdW. That rate is an upper bound, and the pressure can be several powers of ten off, so any etching, onset or end of growth there is unsure. In rev-vdW-DF2 MoI4's dose is over 10,000 times its vapour pressure at 50 to 75 °C, so it would probably just condense there. The model doesn't let it, so any growth there may be false.", "rev-vdW-DF2": 523.0, "optB88-vdW": 548.0, "RPBE": 448.0}, {"member": "MoO2(acac)2", "note": "None up to 923 K in rev-vdW-DF2, r²SCAN+rVV10, optB88-vdW and RPBE. The precursor's carbon has no sink in the model's main runs, so any that stays shuts the face, and limits the growth by assumption. A lack of deposition by the precursor alone, or a window's upper end, is therefore no sign that it's stable. In the other limit, if its carbon can also become graphite with no barrier, which may be too easy, the precursor alone first goes on depositing at 625 °C in rev-vdW-DF2. Only bare C atoms and chains become graphite, so any other fragments can jam the face, and delay that by over 100 K."}, {"member": "MoO2Br2", "note": "None up to 923 K in rev-vdW-DF2, r²SCAN+rVV10, optB88-vdW and RPBE. Near or below the simulated amounts of O*, DFT's layers rebuild the face or react, so their saturation is unsure, and a real face may go on reacting."}, {"member": "MoO2Cl2", "note": "None up to 923 K in rev-vdW-DF2, r²SCAN+rVV10, optB88-vdW and RPBE. Near or below the simulated amounts of O*, DFT's layers rebuild the face or react, so their saturation is unsure, and a real face may go on reacting."}, {"member": "MoO2F2", "note": "None up to 923 K in rev-vdW-DF2, r²SCAN+rVV10, optB88-vdW and RPBE. Near or below the simulated amounts of O*, DFT's layers rebuild the face or react, so their saturation is unsure, and a real face may go on reacting."}, {"member": "MoO2I2", "note": "None up to 923 K in rev-vdW-DF2, r²SCAN+rVV10, optB88-vdW and RPBE. In rev-vdW-DF2 MoO2I2's dose is over 10,000 times its vapour pressure at 50 to 75 °C, so it would probably just condense there. The model doesn't let it, so any growth there may be false. Near or below the simulated amounts of O*, DFT's layers rebuild the face or react, so their saturation is unsure, and a real face may go on reacting."}, {"member": "MoOCl3", "note": "None up to 923 K in r²SCAN+rVV10, optB88-vdW and RPBE. MoCl3 or MoCl4 or MoOCl2 leaves as fast as its vapour pressure in the model allows at 50 to 150 and 350 to 375 °C in optB88-vdW. That rate is an upper bound, and the pressure can be several powers of ten off, so any etching, onset or end of growth there is unsure. Up to 400 °C the film is etched as MoO2Cl2 in only some functionals (325 °C in RPBE), so that may be their error. Up to 400 °C the film is etched as MoCl4 in only some functionals (350 to 400 °C in RPBE), so that may be their error. Near or below the simulated amounts of O*, DFT's layers rebuild the face or react, so their saturation is unsure, and a real face may go on reacting.", "rev-vdW-DF2": 648.0}, {"member": "MoOCl4", "note": "None up to 923 K in rev-vdW-DF2, r²SCAN+rVV10, optB88-vdW and RPBE. Near or below the simulated amounts of O*, DFT's layers rebuild the face or react, so their saturation is unsure, and a real face may go on reacting."}, {"member": "MoOF4", "note": "None up to 923 K in rev-vdW-DF2, r²SCAN+rVV10, optB88-vdW and RPBE. Up to 400 °C the film is etched as MoF4 in only some functionals (400 °C in RPBE), so that may be their error. Near or below the simulated amounts of O*, DFT's layers rebuild the face or react, so their saturation is unsure, and a real face may go on reacting."}]}, {"quantity": "the lowest temperature at which the precursor by itself goes on depositing its metal, or a carbide, nitride, oxide or phosphide of it, in K", "methods_and_checks": ["Our own mean-field simulations of thermal ALD on one face of the film, every 25 °C from 50 to 650 °C, with rate constants from plane-wave DFT: rev-vdW-DF2's structures and vibrations, and each functional's single points. Doses are 10 Pa of the precursor for 2 s and 100 Pa of each co-reactant for 10 s. optB88-vdW is close kin to rev-vdW-DF2, and RPBE has no dispersion, which can give a molecule a false barrier to landing. The model has only the film's own surface and buries free carbon only where a quantity says so, so it can miss the decomposition that ends a real window. It assumes that by-products never return, so that an uphill cycle can run, that a dose of Si or B limits itself, and that just one layer of a compound film can react in a cycle, and mixes freely. It also assumes that H and a co-reactant's own species don't crowd the precursor's, though in DFT's layers they do. Many windows rest on that, so a note gives rev-vdW-DF2's value with shared crowding where it differs. Each cycle has its own list of steps, whose choice can change a carbon-bearing precursor's growth hundreds of times, and decide whether there is any. A full layer can jam, since a step's products need their whole size in it, which can give a false lack of growth. Growth can be very sensitive to those sizes: making one residue 7% smaller cut one cycle's a hundredfold, and giving fragments that differ only in H their own sizes, in place of one, moved some onsets by over 200 K, in several functionals alike. Growth counts as the film's where it's near its composition, the precursor doesn't go on depositing with its residues, and no one foreign solid stays favoured, with over one atom a nm² of its foreign elements on the face, through all the doses (in unlimited growth, the precursor's) of the last cycle, or of most of the last ones where they swing. One usually is after some dose, so a real film may be impure. Growth doesn't count as self-limited where a longer dose of the precursor, or of a co-reactant with Al or Zn, was found to raise the deposit steeply, to several layers. All four functionals put every checked deposition from a halide, a carbonyl or RuO4 too far uphill, by about half of its enthalpy's mean size, so a lack of growth, or etching, may be false even where they agree. This model missed our pass mark against published processes (70% of each outcome right, and temperatures within 50 K, better than guessing their median and 75% in order). So did an earlier version, whose cases guided its changes. It ran at its own doses, on flat faces, and is fitted to no case, but wasn't built blind to any. Growth counted, self-limited or not, at any temperature that the paper tried, unless one foreign solid stayed favoured. The figures are rev-vdW-DF2's. Its new cases are too few for a pass. Of 6 processes that grew the metal, it grew it in 3, but all of those are just old cases with one more dose. In 6 that grew an oxide or a nitride, it grew no metal, but nothing else either. For 7 precursors, its temperatures of decomposition were a mean 219 K from the published ones (42% of the absolute temperature; +162 K with its sign), or 120 K (23%; +40 K) if their carbon can become graphite, against 85 K for guessing their median. Many of the published ones are only upper bounds, and one is disputed. On the old cases, which are no test of the changes, it grew the metal in 19 of the 24 that did (RPBE in 4, and rev-vdW-DF2 in 2 if every adsorbate crowds every other), and wrongly in 3 of the 11 that didn't. It was off by 78 K (16%; +58 K) in 18 lowest reported temperatures of growth, against 47 K for guessing, and by 267 K (50%; +255 K) in 8 of decomposition, or 126 K (24%; +37 K) with graphite, against 86 K. Temperatures outside 50 to 650 °C count as those ends, and without graphite 9 of the 15 precursors didn't decompose below 650 °C. Most of the processes that grew the metal burn the ligands of Ru, Rh or Ir, and none confirms the model's growth from a chloride, or of a silicide or an aluminide. The model also missed our pass mark on published processes for Co, Cu, Ni, Pt, W and four nitrides, with no silicide or aluminide among them. They were listed beforehand, but the model was then changed after runs on closely related cycles, and a few weren't calculated. In rev-vdW-DF2 it grew the metal in 13 of 15 that did (7 if every adsorbate crowds every other, and 4 in RPBE), though two of those were only a Cu precursor's own decomposition. The count stayed at 13 until more of nitrogen's steps were added, which made it 14, but that came after these results had been seen, so the gain is no test. It grew the metal in just 2 of 12 more that had been set aside as poorer tests. It grew a conducting nitride in 2 of 10 that did, and only from 450 °C. Of 28 that gave an oxide, another nitride or nothing, it wrongly grew the conductor in 11 (4 with that crowding), and nothing in 14. With O₂ or O₃ as the only co-reactant, all 12 processes of Co, Cu, Ni and W really gave oxides, but it gave the metal in 7. It was off by a mean 122 K (23% of the absolute temperature; +89 K with its sign) in 11 lowest reported temperatures of growth, most of all on the nitrides, against 79 K for guessing their median. In 11 temperatures of decomposition, many only bounds and none on Cu or Ni, it was off by 264 K (51%; +264 K), or 135 K (26%; +84 K) with graphite, against 66 K. Those figures count as 650 °C the 2 that didn't grow below that, and the 7 that didn't decompose (1 with graphite)."], "members": [{"member": "Mo((CH3)3CN)2(N(CH3)2)2", "note": "No temperature can be given in rev-vdW-DF2, r²SCAN+rVV10, optB88-vdW and RPBE. The precursor's carbon has no sink in the model's main runs, so any that stays shuts the face, and limits the growth by assumption. A lack of deposition by the precursor alone, or a window's upper end, is therefore no sign that it's stable. In the other limit, if its carbon can also become graphite with no barrier, which may be too easy, the precursor alone first goes on depositing at 550 °C in rev-vdW-DF2. Only bare C atoms and chains become graphite, so any other fragments can jam the face, and delay that by over 100 K. Near or below the simulated amounts of C*, DFT's layers rebuild the face or react, so their saturation is unsure, and a real face may go on reacting."}, {"member": "Mo((CH3)3CN)2Cl2", "note": "No temperature can be given in rev-vdW-DF2, r²SCAN+rVV10, optB88-vdW and RPBE. The precursor's carbon has no sink in the model's main runs, so any that stays shuts the face, and limits the growth by assumption. A lack of deposition by the precursor alone, or a window's upper end, is therefore no sign that it's stable. In the other limit, if its carbon can also become graphite with no barrier, which may be too easy, the precursor alone first goes on depositing at 625 °C in rev-vdW-DF2. Only bare C atoms and chains become graphite, so any other fragments can jam the face, and delay that by over 100 K."}, {"member": "Mo(C6H6)(CO)3", "note": "The precursor's carbon has no sink in the model's main runs, so any that stays shuts the face, and limits the growth by assumption. A lack of deposition by the precursor alone, or a window's upper end, is therefore no sign that it's stable. In the other limit, if its carbon can also become graphite with no barrier, which may be too easy, the precursor alone first goes on depositing at 225 °C in rev-vdW-DF2. Only bare C atoms and chains become graphite, so any other fragments can jam the face, and delay that by over 100 K.", "rev-vdW-DF2": 648.0, "optB88-vdW": 523.0, "RPBE": 398.0}, {"member": "Mo(C6H6)2", "note": "Perhaps lower in RPBE. The precursor's carbon has no sink in the model's main runs, so any that stays shuts the face, and limits the growth by assumption. A lack of deposition by the precursor alone, or a window's upper end, is therefore no sign that it's stable. In the other limit, if its carbon can also become graphite with no barrier, which may be too easy, the precursor alone first goes on depositing at 150 °C in rev-vdW-DF2. Only bare C atoms and chains become graphite, so any other fragments can jam the face, and delay that by over 100 K."}, {"member": "Mo(CH2CHCH2)4", "note": "No temperature can be given in rev-vdW-DF2, r²SCAN+rVV10, optB88-vdW and RPBE. As the precursor lands, a ligand already lets go of much of its hold on the metal, so its binding includes that, and its first barriers aren't those of the whole molecule. Whether a search finds such a form is partly chance, and can make similar precursors' binding differ by over 2 eV. The precursor's carbon has no sink in the model's main runs, so any that stays shuts the face, and limits the growth by assumption. A lack of deposition by the precursor alone, or a window's upper end, is therefore no sign that it's stable. In the other limit, if its carbon can also become graphite with no barrier, which may be too easy, the precursor alone first goes on depositing at 225 °C in rev-vdW-DF2. Only bare C atoms and chains become graphite, so any other fragments can jam the face, and delay that by over 100 K."}, {"member": "Mo(CH2CHCH2)Cp(CO)2", "note": "No temperature can be given in rev-vdW-DF2, r²SCAN+rVV10, optB88-vdW and RPBE. As the precursor lands, a ligand already lets go of much of its hold on the metal, so its binding includes that, and its first barriers aren't those of the whole molecule. Whether a search finds such a form is partly chance, and can make similar precursors' binding differ by over 2 eV. The precursor's carbon has no sink in the model's main runs, so any that stays shuts the face, and limits the growth by assumption. A lack of deposition by the precursor alone, or a window's upper end, is therefore no sign that it's stable. In the other limit, if its carbon can also become graphite with no barrier, which may be too easy, the precursor alone first goes on depositing at 525 °C in rev-vdW-DF2. Only bare C atoms and chains become graphite, so any other fragments can jam the face, and delay that by over 100 K."}, {"member": "Mo(CH2CHCHCH2)3", "note": "No temperature can be given in rev-vdW-DF2, r²SCAN+rVV10, optB88-vdW and RPBE. As the precursor lands, a ligand already lets go of much of its hold on the metal, so its binding includes that, and its first barriers aren't those of the whole molecule. Whether a search finds such a form is partly chance, and can make similar precursors' binding differ by over 2 eV. The precursor's carbon has no sink in the model's main runs, so any that stays shuts the face, and limits the growth by assumption. A lack of deposition by the precursor alone, or a window's upper end, is therefore no sign that it's stable. In the other limit, if its carbon can also become graphite with no barrier, which may be too easy, the precursor alone first goes on depositing at 125 °C in rev-vdW-DF2. Only bare C atoms and chains become graphite, so any other fragments can jam the face, and delay that by over 100 K."}, {"member": "Mo(CO)6", "note": "Perhaps lower in RPBE. The precursor's carbon has no sink in the model's main runs, so any that stays shuts the face, and limits the growth by assumption. A lack of deposition by the precursor alone, or a window's upper end, is therefore no sign that it's stable. In the other limit, if its carbon can also become graphite with no barrier, which may be too easy, the precursor alone first goes on depositing at 125 °C in rev-vdW-DF2. Only bare C atoms and chains become graphite, so any other fragments can jam the face, and delay that by over 100 K. Near or below the simulated amounts of O*, DFT's layers rebuild the face or react, so their saturation is unsure, and a real face may go on reacting.", "rev-vdW-DF2": 398.0, "r²SCAN+rVV10": 423.0, "optB88-vdW": 398.0}, {"member": "Mo(N(CH3)2)4", "note": "No temperature can be given in rev-vdW-DF2, r²SCAN+rVV10, optB88-vdW and RPBE. The precursor's carbon has no sink in the model's main runs, so any that stays shuts the face, and limits the growth by assumption. A lack of deposition by the precursor alone, or a window's upper end, is therefore no sign that it's stable. In the other limit, if its carbon can also become graphite with no barrier, which may be too easy, the precursor alone first goes on depositing at 525 °C in rev-vdW-DF2. Only bare C atoms and chains become graphite, so any other fragments can jam the face, and delay that by over 100 K."}, {"member": "Mo(PF3)6", "note": "None up to 923 K in rev-vdW-DF2, r²SCAN+rVV10, optB88-vdW and RPBE."}, {"member": "Mo(PhEt)2", "note": "No temperature can be given in r²SCAN+rVV10 and RPBE. With shared crowding, 873 K. The precursor's carbon has no sink in the model's main runs, so any that stays shuts the face, and limits the growth by assumption. A lack of deposition by the precursor alone, or a window's upper end, is therefore no sign that it's stable. In the other limit, if its carbon can also become graphite with no barrier, which may be too easy, the precursor alone first goes on depositing at 200 °C in rev-vdW-DF2. Only bare C atoms and chains become graphite, so any other fragments can jam the face, and delay that by over 100 K.", "rev-vdW-DF2": 923.0, "optB88-vdW": 898.0}, {"member": "Mo(PhMe)2", "note": "No temperature can be given in rev-vdW-DF2, r²SCAN+rVV10, optB88-vdW and RPBE. The precursor's carbon has no sink in the model's main runs, so any that stays shuts the face, and limits the growth by assumption. A lack of deposition by the precursor alone, or a window's upper end, is therefore no sign that it's stable. In the other limit, if its carbon can also become graphite with no barrier, which may be too easy, the precursor alone first goes on depositing at 100 °C in rev-vdW-DF2. Only bare C atoms and chains become graphite, so any other fragments can jam the face, and delay that by over 100 K."}, {"member": "Mo(acac)3", "note": "No temperature can be given in rev-vdW-DF2, r²SCAN+rVV10, optB88-vdW and RPBE. As the precursor lands, a ligand already lets go of much of its hold on the metal, so its binding includes that, and its first barriers aren't those of the whole molecule. Whether a search finds such a form is partly chance, and can make similar precursors' binding differ by over 2 eV. The precursor's carbon has no sink in the model's main runs, so any that stays shuts the face, and limits the growth by assumption. A lack of deposition by the precursor alone, or a window's upper end, is therefore no sign that it's stable. In the other limit, if its carbon can also become graphite with no barrier, which may be too easy, the precursor alone first goes on depositing at 625 °C in rev-vdW-DF2. Only bare C atoms and chains become graphite, so any other fragments can jam the face, and delay that by over 100 K."}, {"member": "MoBr4", "note": "None up to 923 K in RPBE.", "rev-vdW-DF2": 723.0, "r²SCAN+rVV10": 823.0, "optB88-vdW": 748.0}, {"member": "MoCl4", "note": "None up to 923 K in rev-vdW-DF2, r²SCAN+rVV10, optB88-vdW and RPBE."}, {"member": "MoCl5", "note": "None up to 923 K in rev-vdW-DF2, r²SCAN+rVV10, optB88-vdW and RPBE. MoCl4 leaves as fast as its vapour pressure in the model allows at 50 °C in optB88-vdW. That rate is an upper bound, and the pressure can be several powers of ten off, so any etching, onset or end of growth there is unsure."}, {"member": "MoCp(CO)2(NO)", "note": "No temperature can be given in rev-vdW-DF2, r²SCAN+rVV10, optB88-vdW and RPBE. The precursor's carbon has no sink in the model's main runs, so any that stays shuts the face, and limits the growth by assumption. A lack of deposition by the precursor alone, or a window's upper end, is therefore no sign that it's stable. In the other limit, if its carbon can also become graphite with no barrier, which may be too easy, the precursor alone first goes on depositing at 575 °C in rev-vdW-DF2. Only bare C atoms and chains become graphite, so any other fragments can jam the face, and delay that by over 100 K."}, {"member": "MoCp2Cl2", "note": "No temperature can be given in rev-vdW-DF2, r²SCAN+rVV10, optB88-vdW and RPBE. As the precursor lands, a ligand already lets go of much of its hold on the metal, so its binding includes that, and its first barriers aren't those of the whole molecule. Whether a search finds such a form is partly chance, and can make similar precursors' binding differ by over 2 eV. The precursor's carbon has no sink in the model's main runs, so any that stays shuts the face, and limits the growth by assumption. A lack of deposition by the precursor alone, or a window's upper end, is therefore no sign that it's stable. In the other limit, if its carbon can also become graphite with no barrier, which may be too easy, the precursor alone first goes on depositing at 400 °C in rev-vdW-DF2. Only bare C atoms and chains become graphite, so any other fragments can jam the face, and delay that by over 100 K."}, {"member": "MoF5", "note": "None up to 923 K in rev-vdW-DF2 and RPBE. MoF4 leaves as fast as its vapour pressure in the model allows at 100 °C in rev-vdW-DF2; 175 to 225 °C in r²SCAN+rVV10; 150 to 175 °C in optB88-vdW. That rate is an upper bound, and the pressure can be several powers of ten off, so any etching, onset or end of growth there is unsure.", "r²SCAN+rVV10": 448.0, "optB88-vdW": 423.0}, {"member": "MoF6", "note": "None up to 923 K in rev-vdW-DF2, r²SCAN+rVV10, optB88-vdW and RPBE."}, {"member": "MoH2(EtCp)2", "note": "No temperature can be given in rev-vdW-DF2, r²SCAN+rVV10 and optB88-vdW. As the precursor lands, a ligand already lets go of much of its hold on the metal, so its binding includes that, and its first barriers aren't those of the whole molecule. Whether a search finds such a form is partly chance, and can make similar precursors' binding differ by over 2 eV. The precursor's carbon has no sink in the model's main runs, so any that stays shuts the face, and limits the growth by assumption. A lack of deposition by the precursor alone, or a window's upper end, is therefore no sign that it's stable. In the other limit, if its carbon can also become graphite with no barrier, which may be too easy, the precursor alone first goes on depositing at 200 °C in rev-vdW-DF2. Only bare C atoms and chains become graphite, so any other fragments can jam the face, and delay that by over 100 K.", "RPBE": 398.0}, {"member": "MoH2Cp2", "note": "No temperature can be given in rev-vdW-DF2, r²SCAN+rVV10, optB88-vdW and RPBE. As the precursor lands, a ligand already lets go of much of its hold on the metal, so its binding includes that, and its first barriers aren't those of the whole molecule. Whether a search finds such a form is partly chance, and can make similar precursors' binding differ by over 2 eV. The precursor's carbon has no sink in the model's main runs, so any that stays shuts the face, and limits the growth by assumption. A lack of deposition by the precursor alone, or a window's upper end, is therefore no sign that it's stable. In the other limit, if its carbon can also become graphite with no barrier, which may be too easy, the precursor alone first goes on depositing at 75 °C in rev-vdW-DF2. Only bare C atoms and chains become graphite, so any other fragments can jam the face, and delay that by over 100 K."}, {"member": "MoHCp(CO)3", "note": "No temperature can be given in rev-vdW-DF2, r²SCAN+rVV10 and optB88-vdW. The precursor's carbon has no sink in the model's main runs, so any that stays shuts the face, and limits the growth by assumption. A lack of deposition by the precursor alone, or a window's upper end, is therefore no sign that it's stable. In the other limit, if its carbon can also become graphite with no barrier, which may be too easy, the precursor alone first goes on depositing at 250 °C in rev-vdW-DF2. Only bare C atoms and chains become graphite, so any other fragments can jam the face, and delay that by over 100 K.", "RPBE": 523.0}, {"member": "MoI4", "note": "MoI3 leaves as fast as its vapour pressure in the model allows at 400 to 425 °C in rev-vdW-DF2; 425 to 525 °C in r²SCAN+rVV10; 425 to 450 °C in optB88-vdW. That rate is an upper bound, and the pressure can be several powers of ten off, so any etching, onset or end of growth there is unsure. In rev-vdW-DF2 MoI4's dose is over 10,000 times its vapour pressure at 50 to 75 °C, so it would probably just condense there. The model doesn't let it, so any growth there may be false.", "rev-vdW-DF2": 523.0, "optB88-vdW": 548.0, "RPBE": 448.0}, {"member": "MoO2(acac)2", "note": "No temperature can be given in rev-vdW-DF2, r²SCAN+rVV10, optB88-vdW and RPBE. The precursor's carbon has no sink in the model's main runs, so any that stays shuts the face, and limits the growth by assumption. A lack of deposition by the precursor alone, or a window's upper end, is therefore no sign that it's stable. In the other limit, if its carbon can also become graphite with no barrier, which may be too easy, the precursor alone first goes on depositing at 625 °C in rev-vdW-DF2. Only bare C atoms and chains become graphite, so any other fragments can jam the face, and delay that by over 100 K."}, {"member": "MoO2Br2", "note": "None up to 923 K in rev-vdW-DF2, r²SCAN+rVV10, optB88-vdW and RPBE. Near or below the simulated amounts of O*, DFT's layers rebuild the face or react, so their saturation is unsure, and a real face may go on reacting."}, {"member": "MoO2Cl2", "note": "None up to 923 K in rev-vdW-DF2, r²SCAN+rVV10, optB88-vdW and RPBE. Near or below the simulated amounts of O*, DFT's layers rebuild the face or react, so their saturation is unsure, and a real face may go on reacting."}, {"member": "MoO2F2", "note": "None up to 923 K in rev-vdW-DF2, r²SCAN+rVV10, optB88-vdW and RPBE. Near or below the simulated amounts of O*, DFT's layers rebuild the face or react, so their saturation is unsure, and a real face may go on reacting."}, {"member": "MoO2I2", "note": "None up to 923 K in rev-vdW-DF2, r²SCAN+rVV10, optB88-vdW and RPBE. In rev-vdW-DF2 MoO2I2's dose is over 10,000 times its vapour pressure at 50 to 75 °C, so it would probably just condense there. The model doesn't let it, so any growth there may be false. Near or below the simulated amounts of O*, DFT's layers rebuild the face or react, so their saturation is unsure, and a real face may go on reacting."}, {"member": "MoOCl3", "note": "None up to 923 K in r²SCAN+rVV10, optB88-vdW and RPBE. MoCl3 or MoCl4 or MoOCl2 leaves as fast as its vapour pressure in the model allows at 50 to 150 and 350 to 375 °C in optB88-vdW. That rate is an upper bound, and the pressure can be several powers of ten off, so any etching, onset or end of growth there is unsure. Near or below the simulated amounts of O*, DFT's layers rebuild the face or react, so their saturation is unsure, and a real face may go on reacting.", "rev-vdW-DF2": 648.0}, {"member": "MoOCl4", "note": "None up to 923 K in rev-vdW-DF2, r²SCAN+rVV10, optB88-vdW and RPBE. Near or below the simulated amounts of O*, DFT's layers rebuild the face or react, so their saturation is unsure, and a real face may go on reacting."}, {"member": "MoOF4", "note": "None up to 923 K in rev-vdW-DF2, r²SCAN+rVV10, optB88-vdW and RPBE. Near or below the simulated amounts of O*, DFT's layers rebuild the face or react, so their saturation is unsure, and a real face may go on reacting."}]}, {"quantity": "the lowest temperature at which one dose of the precursor by itself leaves a C atom a nm² in broken ligands, in K", "methods_and_checks": ["Our own mean-field simulations of thermal ALD on one face of the film, every 25 °C from 50 to 650 °C, with rate constants from plane-wave DFT: rev-vdW-DF2's structures and vibrations, and each functional's single points. Doses are 10 Pa of the precursor for 2 s and 100 Pa of each co-reactant for 10 s. optB88-vdW is close kin to rev-vdW-DF2, and RPBE has no dispersion, which can give a molecule a false barrier to landing. The model has only the film's own surface and buries free carbon only where a quantity says so, so it can miss the decomposition that ends a real window. It assumes that by-products never return, so that an uphill cycle can run, that a dose of Si or B limits itself, and that just one layer of a compound film can react in a cycle, and mixes freely. It also assumes that H and a co-reactant's own species don't crowd the precursor's, though in DFT's layers they do. Many windows rest on that, so a note gives rev-vdW-DF2's value with shared crowding where it differs. Each cycle has its own list of steps, whose choice can change a carbon-bearing precursor's growth hundreds of times, and decide whether there is any. A full layer can jam, since a step's products need their whole size in it, which can give a false lack of growth. Growth can be very sensitive to those sizes: making one residue 7% smaller cut one cycle's a hundredfold, and giving fragments that differ only in H their own sizes, in place of one, moved some onsets by over 200 K, in several functionals alike. Growth counts as the film's where it's near its composition, the precursor doesn't go on depositing with its residues, and no one foreign solid stays favoured, with over one atom a nm² of its foreign elements on the face, through all the doses (in unlimited growth, the precursor's) of the last cycle, or of most of the last ones where they swing. One usually is after some dose, so a real film may be impure. Growth doesn't count as self-limited where a longer dose of the precursor, or of a co-reactant with Al or Zn, was found to raise the deposit steeply, to several layers. All four functionals put every checked deposition from a halide, a carbonyl or RuO4 too far uphill, by about half of its enthalpy's mean size, so a lack of growth, or etching, may be false even where they agree. This model missed our pass mark against published processes (70% of each outcome right, and temperatures within 50 K, better than guessing their median and 75% in order). So did an earlier version, whose cases guided its changes. It ran at its own doses, on flat faces, and is fitted to no case, but wasn't built blind to any. Growth counted, self-limited or not, at any temperature that the paper tried, unless one foreign solid stayed favoured. The figures are rev-vdW-DF2's. Its new cases are too few for a pass. Of 6 processes that grew the metal, it grew it in 3, but all of those are just old cases with one more dose. In 6 that grew an oxide or a nitride, it grew no metal, but nothing else either. For 7 precursors, its temperatures of decomposition were a mean 219 K from the published ones (42% of the absolute temperature; +162 K with its sign), or 120 K (23%; +40 K) if their carbon can become graphite, against 85 K for guessing their median. Many of the published ones are only upper bounds, and one is disputed. On the old cases, which are no test of the changes, it grew the metal in 19 of the 24 that did (RPBE in 4, and rev-vdW-DF2 in 2 if every adsorbate crowds every other), and wrongly in 3 of the 11 that didn't. It was off by 78 K (16%; +58 K) in 18 lowest reported temperatures of growth, against 47 K for guessing, and by 267 K (50%; +255 K) in 8 of decomposition, or 126 K (24%; +37 K) with graphite, against 86 K. Temperatures outside 50 to 650 °C count as those ends, and without graphite 9 of the 15 precursors didn't decompose below 650 °C. Most of the processes that grew the metal burn the ligands of Ru, Rh or Ir, and none confirms the model's growth from a chloride, or of a silicide or an aluminide. The model also missed our pass mark on published processes for Co, Cu, Ni, Pt, W and four nitrides, with no silicide or aluminide among them. They were listed beforehand, but the model was then changed after runs on closely related cycles, and a few weren't calculated. In rev-vdW-DF2 it grew the metal in 13 of 15 that did (7 if every adsorbate crowds every other, and 4 in RPBE), though two of those were only a Cu precursor's own decomposition. The count stayed at 13 until more of nitrogen's steps were added, which made it 14, but that came after these results had been seen, so the gain is no test. It grew the metal in just 2 of 12 more that had been set aside as poorer tests. It grew a conducting nitride in 2 of 10 that did, and only from 450 °C. Of 28 that gave an oxide, another nitride or nothing, it wrongly grew the conductor in 11 (4 with that crowding), and nothing in 14. With O₂ or O₃ as the only co-reactant, all 12 processes of Co, Cu, Ni and W really gave oxides, but it gave the metal in 7. It was off by a mean 122 K (23% of the absolute temperature; +89 K with its sign) in 11 lowest reported temperatures of growth, most of all on the nitrides, against 79 K for guessing their median. In 11 temperatures of decomposition, many only bounds and none on Cu or Ni, it was off by 264 K (51%; +264 K), or 135 K (26%; +84 K) with graphite, against 66 K. Those figures count as 650 °C the 2 that didn't grow below that, and the 7 that didn't decompose (1 with graphite)."], "members": [{"member": "Mo((CH3)3CN)2(N(CH3)2)2", "note": "None up to 923 K in RPBE. Perhaps lower in rev-vdW-DF2, r²SCAN+rVV10 and optB88-vdW. The precursor's carbon has no sink in the model's main runs, so any that stays shuts the face, and limits the growth by assumption. A lack of deposition by the precursor alone, or a window's upper end, is therefore no sign that it's stable. In the other limit, if its carbon can also become graphite with no barrier, which may be too easy, the precursor alone first goes on depositing at 550 °C in rev-vdW-DF2. Only bare C atoms and chains become graphite, so any other fragments can jam the face, and delay that by over 100 K. Near or below the simulated amounts of C*, DFT's layers rebuild the face or react, so their saturation is unsure, and a real face may go on reacting."}, {"member": "Mo((CH3)3CN)2Cl2", "note": "Perhaps lower in rev-vdW-DF2, r²SCAN+rVV10, optB88-vdW and RPBE. The precursor's carbon has no sink in the model's main runs, so any that stays shuts the face, and limits the growth by assumption. A lack of deposition by the precursor alone, or a window's upper end, is therefore no sign that it's stable. In the other limit, if its carbon can also become graphite with no barrier, which may be too easy, the precursor alone first goes on depositing at 625 °C in rev-vdW-DF2. Only bare C atoms and chains become graphite, so any other fragments can jam the face, and delay that by over 100 K."}, {"member": "Mo(C6H6)(CO)3", "note": "The precursor's carbon has no sink in the model's main runs, so any that stays shuts the face, and limits the growth by assumption. A lack of deposition by the precursor alone, or a window's upper end, is therefore no sign that it's stable. In the other limit, if its carbon can also become graphite with no barrier, which may be too easy, the precursor alone first goes on depositing at 225 °C in rev-vdW-DF2. Only bare C atoms and chains become graphite, so any other fragments can jam the face, and delay that by over 100 K.", "rev-vdW-DF2": 473.0, "r²SCAN+rVV10": 498.0, "optB88-vdW": 473.0, "RPBE": 373.0}, {"member": "Mo(C6H6)2", "note": "Perhaps lower in rev-vdW-DF2, r²SCAN+rVV10, optB88-vdW and RPBE. The precursor's carbon has no sink in the model's main runs, so any that stays shuts the face, and limits the growth by assumption. A lack of deposition by the precursor alone, or a window's upper end, is therefore no sign that it's stable. In the other limit, if its carbon can also become graphite with no barrier, which may be too easy, the precursor alone first goes on depositing at 150 °C in rev-vdW-DF2. Only bare C atoms and chains become graphite, so any other fragments can jam the face, and delay that by over 100 K."}, {"member": "Mo(CH2CHCH2)4", "note": "Perhaps lower in rev-vdW-DF2, r²SCAN+rVV10, optB88-vdW and RPBE. As the precursor lands, a ligand already lets go of much of its hold on the metal, so its binding includes that, and its first barriers aren't those of the whole molecule. Whether a search finds such a form is partly chance, and can make similar precursors' binding differ by over 2 eV. The precursor's carbon has no sink in the model's main runs, so any that stays shuts the face, and limits the growth by assumption. A lack of deposition by the precursor alone, or a window's upper end, is therefore no sign that it's stable. In the other limit, if its carbon can also become graphite with no barrier, which may be too easy, the precursor alone first goes on depositing at 225 °C in rev-vdW-DF2. Only bare C atoms and chains become graphite, so any other fragments can jam the face, and delay that by over 100 K."}, {"member": "Mo(CH2CHCH2)Cp(CO)2", "note": "Perhaps lower in rev-vdW-DF2, r²SCAN+rVV10, optB88-vdW and RPBE. As the precursor lands, a ligand already lets go of much of its hold on the metal, so its binding includes that, and its first barriers aren't those of the whole molecule. Whether a search finds such a form is partly chance, and can make similar precursors' binding differ by over 2 eV. The precursor's carbon has no sink in the model's main runs, so any that stays shuts the face, and limits the growth by assumption. A lack of deposition by the precursor alone, or a window's upper end, is therefore no sign that it's stable. In the other limit, if its carbon can also become graphite with no barrier, which may be too easy, the precursor alone first goes on depositing at 525 °C in rev-vdW-DF2. Only bare C atoms and chains become graphite, so any other fragments can jam the face, and delay that by over 100 K."}, {"member": "Mo(CH2CHCHCH2)3", "note": "Perhaps lower in rev-vdW-DF2, r²SCAN+rVV10, optB88-vdW and RPBE. As the precursor lands, a ligand already lets go of much of its hold on the metal, so its binding includes that, and its first barriers aren't those of the whole molecule. Whether a search finds such a form is partly chance, and can make similar precursors' binding differ by over 2 eV. The precursor's carbon has no sink in the model's main runs, so any that stays shuts the face, and limits the growth by assumption. A lack of deposition by the precursor alone, or a window's upper end, is therefore no sign that it's stable. In the other limit, if its carbon can also become graphite with no barrier, which may be too easy, the precursor alone first goes on depositing at 125 °C in rev-vdW-DF2. Only bare C atoms and chains become graphite, so any other fragments can jam the face, and delay that by over 100 K."}, {"member": "Mo(CO)6", "note": "The precursor's carbon has no sink in the model's main runs, so any that stays shuts the face, and limits the growth by assumption. A lack of deposition by the precursor alone, or a window's upper end, is therefore no sign that it's stable. In the other limit, if its carbon can also become graphite with no barrier, which may be too easy, the precursor alone first goes on depositing at 125 °C in rev-vdW-DF2. Only bare C atoms and chains become graphite, so any other fragments can jam the face, and delay that by over 100 K. Near or below the simulated amounts of O*, DFT's layers rebuild the face or react, so their saturation is unsure, and a real face may go on reacting.", "rev-vdW-DF2": 473.0, "r²SCAN+rVV10": 523.0, "optB88-vdW": 448.0, "RPBE": 398.0}, {"member": "Mo(N(CH3)2)4", "note": "Perhaps lower in rev-vdW-DF2, r²SCAN+rVV10, optB88-vdW and RPBE. The precursor's carbon has no sink in the model's main runs, so any that stays shuts the face, and limits the growth by assumption. A lack of deposition by the precursor alone, or a window's upper end, is therefore no sign that it's stable. In the other limit, if its carbon can also become graphite with no barrier, which may be too easy, the precursor alone first goes on depositing at 525 °C in rev-vdW-DF2. Only bare C atoms and chains become graphite, so any other fragments can jam the face, and delay that by over 100 K."}, {"member": "Mo(PhEt)2", "note": "None up to 923 K in RPBE. Perhaps lower in rev-vdW-DF2, r²SCAN+rVV10 and optB88-vdW. The precursor's carbon has no sink in the model's main runs, so any that stays shuts the face, and limits the growth by assumption. A lack of deposition by the precursor alone, or a window's upper end, is therefore no sign that it's stable. In the other limit, if its carbon can also become graphite with no barrier, which may be too easy, the precursor alone first goes on depositing at 200 °C in rev-vdW-DF2. Only bare C atoms and chains become graphite, so any other fragments can jam the face, and delay that by over 100 K."}, {"member": "Mo(PhMe)2", "note": "None up to 923 K in RPBE. Perhaps lower in rev-vdW-DF2, r²SCAN+rVV10 and optB88-vdW. The precursor's carbon has no sink in the model's main runs, so any that stays shuts the face, and limits the growth by assumption. A lack of deposition by the precursor alone, or a window's upper end, is therefore no sign that it's stable. In the other limit, if its carbon can also become graphite with no barrier, which may be too easy, the precursor alone first goes on depositing at 100 °C in rev-vdW-DF2. Only bare C atoms and chains become graphite, so any other fragments can jam the face, and delay that by over 100 K."}, {"member": "Mo(acac)3", "note": "Perhaps lower in RPBE. With shared crowding, 373 K. As the precursor lands, a ligand already lets go of much of its hold on the metal, so its binding includes that, and its first barriers aren't those of the whole molecule. Whether a search finds such a form is partly chance, and can make similar precursors' binding differ by over 2 eV. The precursor's carbon has no sink in the model's main runs, so any that stays shuts the face, and limits the growth by assumption. A lack of deposition by the precursor alone, or a window's upper end, is therefore no sign that it's stable. In the other limit, if its carbon can also become graphite with no barrier, which may be too easy, the precursor alone first goes on depositing at 625 °C in rev-vdW-DF2. Only bare C atoms and chains become graphite, so any other fragments can jam the face, and delay that by over 100 K.", "rev-vdW-DF2": 348.0, "r²SCAN+rVV10": 423.0, "optB88-vdW": 348.0}, {"member": "MoCp(CO)2(NO)", "note": "With shared crowding, 698 K. The precursor's carbon has no sink in the model's main runs, so any that stays shuts the face, and limits the growth by assumption. A lack of deposition by the precursor alone, or a window's upper end, is therefore no sign that it's stable. In the other limit, if its carbon can also become graphite with no barrier, which may be too easy, the precursor alone first goes on depositing at 575 °C in rev-vdW-DF2. Only bare C atoms and chains become graphite, so any other fragments can jam the face, and delay that by over 100 K.", "rev-vdW-DF2": 673.0, "r²SCAN+rVV10": 723.0, "optB88-vdW": 698.0, "RPBE": 648.0}, {"member": "MoCp2Cl2", "note": "Perhaps lower in rev-vdW-DF2, r²SCAN+rVV10, optB88-vdW and RPBE. As the precursor lands, a ligand already lets go of much of its hold on the metal, so its binding includes that, and its first barriers aren't those of the whole molecule. Whether a search finds such a form is partly chance, and can make similar precursors' binding differ by over 2 eV. The precursor's carbon has no sink in the model's main runs, so any that stays shuts the face, and limits the growth by assumption. A lack of deposition by the precursor alone, or a window's upper end, is therefore no sign that it's stable. In the other limit, if its carbon can also become graphite with no barrier, which may be too easy, the precursor alone first goes on depositing at 400 °C in rev-vdW-DF2. Only bare C atoms and chains become graphite, so any other fragments can jam the face, and delay that by over 100 K."}, {"member": "MoH2(EtCp)2", "note": "Perhaps lower in rev-vdW-DF2, r²SCAN+rVV10, optB88-vdW and RPBE. As the precursor lands, a ligand already lets go of much of its hold on the metal, so its binding includes that, and its first barriers aren't those of the whole molecule. Whether a search finds such a form is partly chance, and can make similar precursors' binding differ by over 2 eV. The precursor's carbon has no sink in the model's main runs, so any that stays shuts the face, and limits the growth by assumption. A lack of deposition by the precursor alone, or a window's upper end, is therefore no sign that it's stable. In the other limit, if its carbon can also become graphite with no barrier, which may be too easy, the precursor alone first goes on depositing at 200 °C in rev-vdW-DF2. Only bare C atoms and chains become graphite, so any other fragments can jam the face, and delay that by over 100 K."}, {"member": "MoH2Cp2", "note": "Perhaps lower in rev-vdW-DF2, r²SCAN+rVV10, optB88-vdW and RPBE. As the precursor lands, a ligand already lets go of much of its hold on the metal, so its binding includes that, and its first barriers aren't those of the whole molecule. Whether a search finds such a form is partly chance, and can make similar precursors' binding differ by over 2 eV. The precursor's carbon has no sink in the model's main runs, so any that stays shuts the face, and limits the growth by assumption. A lack of deposition by the precursor alone, or a window's upper end, is therefore no sign that it's stable. In the other limit, if its carbon can also become graphite with no barrier, which may be too easy, the precursor alone first goes on depositing at 75 °C in rev-vdW-DF2. Only bare C atoms and chains become graphite, so any other fragments can jam the face, and delay that by over 100 K."}, {"member": "MoHCp(CO)3", "note": "With shared crowding, 473 K. The precursor's carbon has no sink in the model's main runs, so any that stays shuts the face, and limits the growth by assumption. A lack of deposition by the precursor alone, or a window's upper end, is therefore no sign that it's stable. In the other limit, if its carbon can also become graphite with no barrier, which may be too easy, the precursor alone first goes on depositing at 250 °C in rev-vdW-DF2. Only bare C atoms and chains become graphite, so any other fragments can jam the face, and delay that by over 100 K.", "rev-vdW-DF2": 523.0, "r²SCAN+rVV10": 548.0, "optB88-vdW": 498.0, "RPBE": 448.0}, {"member": "MoO2(acac)2", "note": "Perhaps lower in rev-vdW-DF2, r²SCAN+rVV10, optB88-vdW and RPBE. The precursor's carbon has no sink in the model's main runs, so any that stays shuts the face, and limits the growth by assumption. A lack of deposition by the precursor alone, or a window's upper end, is therefore no sign that it's stable. In the other limit, if its carbon can also become graphite with no barrier, which may be too easy, the precursor alone first goes on depositing at 625 °C in rev-vdW-DF2. Only bare C atoms and chains become graphite, so any other fragments can jam the face, and delay that by over 100 K."}]}, {"quantity": "the lowest temperature at which the precursor by itself goes on depositing if its carbon can also become graphite with no barrier, in K", "methods_and_checks": ["Our own mean-field simulations of thermal ALD on one face of the film, every 25 °C from 50 to 650 °C, with rate constants from plane-wave DFT: rev-vdW-DF2's structures and vibrations, and each functional's single points. Doses are 10 Pa of the precursor for 2 s and 100 Pa of each co-reactant for 10 s. optB88-vdW is close kin to rev-vdW-DF2, and RPBE has no dispersion, which can give a molecule a false barrier to landing. The model has only the film's own surface and buries free carbon only where a quantity says so, so it can miss the decomposition that ends a real window. It assumes that by-products never return, so that an uphill cycle can run, that a dose of Si or B limits itself, and that just one layer of a compound film can react in a cycle, and mixes freely. It also assumes that H and a co-reactant's own species don't crowd the precursor's, though in DFT's layers they do. Many windows rest on that, so a note gives rev-vdW-DF2's value with shared crowding where it differs. Each cycle has its own list of steps, whose choice can change a carbon-bearing precursor's growth hundreds of times, and decide whether there is any. A full layer can jam, since a step's products need their whole size in it, which can give a false lack of growth. Growth can be very sensitive to those sizes: making one residue 7% smaller cut one cycle's a hundredfold, and giving fragments that differ only in H their own sizes, in place of one, moved some onsets by over 200 K, in several functionals alike. Growth counts as the film's where it's near its composition, the precursor doesn't go on depositing with its residues, and no one foreign solid stays favoured, with over one atom a nm² of its foreign elements on the face, through all the doses (in unlimited growth, the precursor's) of the last cycle, or of most of the last ones where they swing. One usually is after some dose, so a real film may be impure. Growth doesn't count as self-limited where a longer dose of the precursor, or of a co-reactant with Al or Zn, was found to raise the deposit steeply, to several layers. All four functionals put every checked deposition from a halide, a carbonyl or RuO4 too far uphill, by about half of its enthalpy's mean size, so a lack of growth, or etching, may be false even where they agree. This model missed our pass mark against published processes (70% of each outcome right, and temperatures within 50 K, better than guessing their median and 75% in order). So did an earlier version, whose cases guided its changes. It ran at its own doses, on flat faces, and is fitted to no case, but wasn't built blind to any. Growth counted, self-limited or not, at any temperature that the paper tried, unless one foreign solid stayed favoured. The figures are rev-vdW-DF2's. Its new cases are too few for a pass. Of 6 processes that grew the metal, it grew it in 3, but all of those are just old cases with one more dose. In 6 that grew an oxide or a nitride, it grew no metal, but nothing else either. For 7 precursors, its temperatures of decomposition were a mean 219 K from the published ones (42% of the absolute temperature; +162 K with its sign), or 120 K (23%; +40 K) if their carbon can become graphite, against 85 K for guessing their median. Many of the published ones are only upper bounds, and one is disputed. On the old cases, which are no test of the changes, it grew the metal in 19 of the 24 that did (RPBE in 4, and rev-vdW-DF2 in 2 if every adsorbate crowds every other), and wrongly in 3 of the 11 that didn't. It was off by 78 K (16%; +58 K) in 18 lowest reported temperatures of growth, against 47 K for guessing, and by 267 K (50%; +255 K) in 8 of decomposition, or 126 K (24%; +37 K) with graphite, against 86 K. Temperatures outside 50 to 650 °C count as those ends, and without graphite 9 of the 15 precursors didn't decompose below 650 °C. Most of the processes that grew the metal burn the ligands of Ru, Rh or Ir, and none confirms the model's growth from a chloride, or of a silicide or an aluminide. The model also missed our pass mark on published processes for Co, Cu, Ni, Pt, W and four nitrides, with no silicide or aluminide among them. They were listed beforehand, but the model was then changed after runs on closely related cycles, and a few weren't calculated. In rev-vdW-DF2 it grew the metal in 13 of 15 that did (7 if every adsorbate crowds every other, and 4 in RPBE), though two of those were only a Cu precursor's own decomposition. The count stayed at 13 until more of nitrogen's steps were added, which made it 14, but that came after these results had been seen, so the gain is no test. It grew the metal in just 2 of 12 more that had been set aside as poorer tests. It grew a conducting nitride in 2 of 10 that did, and only from 450 °C. Of 28 that gave an oxide, another nitride or nothing, it wrongly grew the conductor in 11 (4 with that crowding), and nothing in 14. With O₂ or O₃ as the only co-reactant, all 12 processes of Co, Cu, Ni and W really gave oxides, but it gave the metal in 7. It was off by a mean 122 K (23% of the absolute temperature; +89 K with its sign) in 11 lowest reported temperatures of growth, most of all on the nitrides, against 79 K for guessing their median. In 11 temperatures of decomposition, many only bounds and none on Cu or Ni, it was off by 264 K (51%; +264 K), or 135 K (26%; +84 K) with graphite, against 66 K. Those figures count as 650 °C the 2 that didn't grow below that, and the 7 that didn't decompose (1 with graphite)."], "members": [{"member": "Mo((CH3)3CN)2(N(CH3)2)2", "note": "No temperature can be given in RPBE. The precursor's carbon has no sink in the model's main runs, so any that stays shuts the face, and limits the growth by assumption. A lack of deposition by the precursor alone, or a window's upper end, is therefore no sign that it's stable. In the other limit, if its carbon can also become graphite with no barrier, which may be too easy, the precursor alone first goes on depositing at 550 °C in rev-vdW-DF2. Only bare C atoms and chains become graphite, so any other fragments can jam the face, and delay that by over 100 K. Near or below the simulated amounts of C*, DFT's layers rebuild the face or react, so their saturation is unsure, and a real face may go on reacting.", "rev-vdW-DF2": 823.0, "r²SCAN+rVV10": 873.0, "optB88-vdW": 823.0}, {"member": "Mo((CH3)3CN)2Cl2", "note": "No temperature can be given in RPBE. With shared crowding, none. The precursor's carbon has no sink in the model's main runs, so any that stays shuts the face, and limits the growth by assumption. A lack of deposition by the precursor alone, or a window's upper end, is therefore no sign that it's stable. In the other limit, if its carbon can also become graphite with no barrier, which may be too easy, the precursor alone first goes on depositing at 625 °C in rev-vdW-DF2. Only bare C atoms and chains become graphite, so any other fragments can jam the face, and delay that by over 100 K.", "rev-vdW-DF2": 898.0, "r²SCAN+rVV10": 873.0, "optB88-vdW": 898.0}, {"member": "Mo(C6H6)(CO)3", "note": "The precursor's carbon has no sink in the model's main runs, so any that stays shuts the face, and limits the growth by assumption. A lack of deposition by the precursor alone, or a window's upper end, is therefore no sign that it's stable. In the other limit, if its carbon can also become graphite with no barrier, which may be too easy, the precursor alone first goes on depositing at 225 °C in rev-vdW-DF2. Only bare C atoms and chains become graphite, so any other fragments can jam the face, and delay that by over 100 K.", "rev-vdW-DF2": 498.0, "r²SCAN+rVV10": 523.0, "optB88-vdW": 498.0, "RPBE": 373.0}, {"member": "Mo(C6H6)2", "note": "Perhaps lower in RPBE. The precursor's carbon has no sink in the model's main runs, so any that stays shuts the face, and limits the growth by assumption. A lack of deposition by the precursor alone, or a window's upper end, is therefore no sign that it's stable. In the other limit, if its carbon can also become graphite with no barrier, which may be too easy, the precursor alone first goes on depositing at 150 °C in rev-vdW-DF2. Only bare C atoms and chains become graphite, so any other fragments can jam the face, and delay that by over 100 K.", "rev-vdW-DF2": 423.0, "r²SCAN+rVV10": 423.0, "optB88-vdW": 423.0}, {"member": "Mo(CH2CHCH2)4", "note": "As the precursor lands, a ligand already lets go of much of its hold on the metal, so its binding includes that, and its first barriers aren't those of the whole molecule. Whether a search finds such a form is partly chance, and can make similar precursors' binding differ by over 2 eV. The precursor's carbon has no sink in the model's main runs, so any that stays shuts the face, and limits the growth by assumption. A lack of deposition by the precursor alone, or a window's upper end, is therefore no sign that it's stable. In the other limit, if its carbon can also become graphite with no barrier, which may be too easy, the precursor alone first goes on depositing at 225 °C in rev-vdW-DF2. Only bare C atoms and chains become graphite, so any other fragments can jam the face, and delay that by over 100 K.", "rev-vdW-DF2": 498.0, "r²SCAN+rVV10": 523.0, "optB88-vdW": 448.0, "RPBE": 448.0}, {"member": "Mo(CH2CHCH2)Cp(CO)2", "note": "With shared crowding, 748 K. As the precursor lands, a ligand already lets go of much of its hold on the metal, so its binding includes that, and its first barriers aren't those of the whole molecule. Whether a search finds such a form is partly chance, and can make similar precursors' binding differ by over 2 eV. The precursor's carbon has no sink in the model's main runs, so any that stays shuts the face, and limits the growth by assumption. A lack of deposition by the precursor alone, or a window's upper end, is therefore no sign that it's stable. In the other limit, if its carbon can also become graphite with no barrier, which may be too easy, the precursor alone first goes on depositing at 525 °C in rev-vdW-DF2. Only bare C atoms and chains become graphite, so any other fragments can jam the face, and delay that by over 100 K.", "rev-vdW-DF2": 798.0, "r²SCAN+rVV10": 873.0, "optB88-vdW": 823.0}, {"member": "Mo(CH2CHCHCH2)3", "note": "As the precursor lands, a ligand already lets go of much of its hold on the metal, so its binding includes that, and its first barriers aren't those of the whole molecule. Whether a search finds such a form is partly chance, and can make similar precursors' binding differ by over 2 eV. The precursor's carbon has no sink in the model's main runs, so any that stays shuts the face, and limits the growth by assumption. A lack of deposition by the precursor alone, or a window's upper end, is therefore no sign that it's stable. In the other limit, if its carbon can also become graphite with no barrier, which may be too easy, the precursor alone first goes on depositing at 125 °C in rev-vdW-DF2. Only bare C atoms and chains become graphite, so any other fragments can jam the face, and delay that by over 100 K.", "rev-vdW-DF2": 398.0, "r²SCAN+rVV10": 423.0, "optB88-vdW": 348.0, "RPBE": 348.0}, {"member": "Mo(CO)6", "note": "Perhaps lower in RPBE. The precursor's carbon has no sink in the model's main runs, so any that stays shuts the face, and limits the growth by assumption. A lack of deposition by the precursor alone, or a window's upper end, is therefore no sign that it's stable. In the other limit, if its carbon can also become graphite with no barrier, which may be too easy, the precursor alone first goes on depositing at 125 °C in rev-vdW-DF2. Only bare C atoms and chains become graphite, so any other fragments can jam the face, and delay that by over 100 K. Near or below the simulated amounts of O*, DFT's layers rebuild the face or react, so their saturation is unsure, and a real face may go on reacting.", "rev-vdW-DF2": 398.0, "r²SCAN+rVV10": 423.0, "optB88-vdW": 398.0}, {"member": "Mo(N(CH3)2)4", "note": "No temperature can be given in RPBE. The precursor's carbon has no sink in the model's main runs, so any that stays shuts the face, and limits the growth by assumption. A lack of deposition by the precursor alone, or a window's upper end, is therefore no sign that it's stable. In the other limit, if its carbon can also become graphite with no barrier, which may be too easy, the precursor alone first goes on depositing at 525 °C in rev-vdW-DF2. Only bare C atoms and chains become graphite, so any other fragments can jam the face, and delay that by over 100 K.", "rev-vdW-DF2": 798.0, "r²SCAN+rVV10": 848.0, "optB88-vdW": 798.0}, {"member": "Mo(PhEt)2", "note": "No temperature can be given in RPBE. The precursor's carbon has no sink in the model's main runs, so any that stays shuts the face, and limits the growth by assumption. A lack of deposition by the precursor alone, or a window's upper end, is therefore no sign that it's stable. In the other limit, if its carbon can also become graphite with no barrier, which may be too easy, the precursor alone first goes on depositing at 200 °C in rev-vdW-DF2. Only bare C atoms and chains become graphite, so any other fragments can jam the face, and delay that by over 100 K.", "rev-vdW-DF2": 473.0, "r²SCAN+rVV10": 523.0, "optB88-vdW": 473.0}, {"member": "Mo(PhMe)2", "note": "No temperature can be given in RPBE. The precursor's carbon has no sink in the model's main runs, so any that stays shuts the face, and limits the growth by assumption. A lack of deposition by the precursor alone, or a window's upper end, is therefore no sign that it's stable. In the other limit, if its carbon can also become graphite with no barrier, which may be too easy, the precursor alone first goes on depositing at 100 °C in rev-vdW-DF2. Only bare C atoms and chains become graphite, so any other fragments can jam the face, and delay that by over 100 K.", "rev-vdW-DF2": 373.0, "r²SCAN+rVV10": 373.0, "optB88-vdW": 373.0}, {"member": "Mo(acac)3", "note": "No temperature can be given in r²SCAN+rVV10 and RPBE. As the precursor lands, a ligand already lets go of much of its hold on the metal, so its binding includes that, and its first barriers aren't those of the whole molecule. Whether a search finds such a form is partly chance, and can make similar precursors' binding differ by over 2 eV. The precursor's carbon has no sink in the model's main runs, so any that stays shuts the face, and limits the growth by assumption. A lack of deposition by the precursor alone, or a window's upper end, is therefore no sign that it's stable. In the other limit, if its carbon can also become graphite with no barrier, which may be too easy, the precursor alone first goes on depositing at 625 °C in rev-vdW-DF2. Only bare C atoms and chains become graphite, so any other fragments can jam the face, and delay that by over 100 K.", "rev-vdW-DF2": 898.0, "optB88-vdW": 898.0}, {"member": "MoCp(CO)2(NO)", "note": "The precursor's carbon has no sink in the model's main runs, so any that stays shuts the face, and limits the growth by assumption. A lack of deposition by the precursor alone, or a window's upper end, is therefore no sign that it's stable. In the other limit, if its carbon can also become graphite with no barrier, which may be too easy, the precursor alone first goes on depositing at 575 °C in rev-vdW-DF2. Only bare C atoms and chains become graphite, so any other fragments can jam the face, and delay that by over 100 K.", "rev-vdW-DF2": 848.0, "r²SCAN+rVV10": 923.0, "optB88-vdW": 823.0, "RPBE": 873.0}, {"member": "MoCp2Cl2", "note": "As the precursor lands, a ligand already lets go of much of its hold on the metal, so its binding includes that, and its first barriers aren't those of the whole molecule. Whether a search finds such a form is partly chance, and can make similar precursors' binding differ by over 2 eV. The precursor's carbon has no sink in the model's main runs, so any that stays shuts the face, and limits the growth by assumption. A lack of deposition by the precursor alone, or a window's upper end, is therefore no sign that it's stable. In the other limit, if its carbon can also become graphite with no barrier, which may be too easy, the precursor alone first goes on depositing at 400 °C in rev-vdW-DF2. Only bare C atoms and chains become graphite, so any other fragments can jam the face, and delay that by over 100 K.", "rev-vdW-DF2": 673.0, "r²SCAN+rVV10": 548.0, "optB88-vdW": 673.0, "RPBE": 698.0}, {"member": "MoH2(EtCp)2", "note": "As the precursor lands, a ligand already lets go of much of its hold on the metal, so its binding includes that, and its first barriers aren't those of the whole molecule. Whether a search finds such a form is partly chance, and can make similar precursors' binding differ by over 2 eV. The precursor's carbon has no sink in the model's main runs, so any that stays shuts the face, and limits the growth by assumption. A lack of deposition by the precursor alone, or a window's upper end, is therefore no sign that it's stable. In the other limit, if its carbon can also become graphite with no barrier, which may be too easy, the precursor alone first goes on depositing at 200 °C in rev-vdW-DF2. Only bare C atoms and chains become graphite, so any other fragments can jam the face, and delay that by over 100 K.", "rev-vdW-DF2": 473.0, "r²SCAN+rVV10": 498.0, "optB88-vdW": 473.0, "RPBE": 423.0}, {"member": "MoH2Cp2", "note": "With shared crowding, 473 K. As the precursor lands, a ligand already lets go of much of its hold on the metal, so its binding includes that, and its first barriers aren't those of the whole molecule. Whether a search finds such a form is partly chance, and can make similar precursors' binding differ by over 2 eV. The precursor's carbon has no sink in the model's main runs, so any that stays shuts the face, and limits the growth by assumption. A lack of deposition by the precursor alone, or a window's upper end, is therefore no sign that it's stable. In the other limit, if its carbon can also become graphite with no barrier, which may be too easy, the precursor alone first goes on depositing at 75 °C in rev-vdW-DF2. Only bare C atoms and chains become graphite, so any other fragments can jam the face, and delay that by over 100 K.", "rev-vdW-DF2": 348.0, "r²SCAN+rVV10": 373.0, "optB88-vdW": 448.0, "RPBE": 373.0}, {"member": "MoHCp(CO)3", "note": "With shared crowding, 473 K. The precursor's carbon has no sink in the model's main runs, so any that stays shuts the face, and limits the growth by assumption. A lack of deposition by the precursor alone, or a window's upper end, is therefore no sign that it's stable. In the other limit, if its carbon can also become graphite with no barrier, which may be too easy, the precursor alone first goes on depositing at 250 °C in rev-vdW-DF2. Only bare C atoms and chains become graphite, so any other fragments can jam the face, and delay that by over 100 K.", "rev-vdW-DF2": 523.0, "r²SCAN+rVV10": 548.0, "optB88-vdW": 498.0, "RPBE": 423.0}, {"member": "MoO2(acac)2", "note": "No temperature can be given in r²SCAN+rVV10 and RPBE. The precursor's carbon has no sink in the model's main runs, so any that stays shuts the face, and limits the growth by assumption. A lack of deposition by the precursor alone, or a window's upper end, is therefore no sign that it's stable. In the other limit, if its carbon can also become graphite with no barrier, which may be too easy, the precursor alone first goes on depositing at 625 °C in rev-vdW-DF2. Only bare C atoms and chains become graphite, so any other fragments can jam the face, and delay that by over 100 K.", "rev-vdW-DF2": 898.0, "optB88-vdW": 898.0}]}, {"quantity": "the width of the film's window of self-limited growth up to 400 °C, in K (25 for each temperature in it)", "methods_and_checks": ["Our own mean-field simulations of thermal ALD on one face of the film, every 25 °C from 50 to 650 °C, with rate constants from plane-wave DFT: rev-vdW-DF2's structures and vibrations, and each functional's single points. Doses are 10 Pa of the precursor for 2 s and 100 Pa of each co-reactant for 10 s. optB88-vdW is close kin to rev-vdW-DF2, and RPBE has no dispersion, which can give a molecule a false barrier to landing. The model has only the film's own surface and buries free carbon only where a quantity says so, so it can miss the decomposition that ends a real window. It assumes that by-products never return, so that an uphill cycle can run, that a dose of Si or B limits itself, and that just one layer of a compound film can react in a cycle, and mixes freely. It also assumes that H and a co-reactant's own species don't crowd the precursor's, though in DFT's layers they do. Many windows rest on that, so a note gives rev-vdW-DF2's value with shared crowding where it differs. Each cycle has its own list of steps, whose choice can change a carbon-bearing precursor's growth hundreds of times, and decide whether there is any. A full layer can jam, since a step's products need their whole size in it, which can give a false lack of growth. Growth can be very sensitive to those sizes: making one residue 7% smaller cut one cycle's a hundredfold, and giving fragments that differ only in H their own sizes, in place of one, moved some onsets by over 200 K, in several functionals alike. Growth counts as the film's where it's near its composition, the precursor doesn't go on depositing with its residues, and no one foreign solid stays favoured, with over one atom a nm² of its foreign elements on the face, through all the doses (in unlimited growth, the precursor's) of the last cycle, or of most of the last ones where they swing. One usually is after some dose, so a real film may be impure. Growth doesn't count as self-limited where a longer dose of the precursor, or of a co-reactant with Al or Zn, was found to raise the deposit steeply, to several layers. All four functionals put every checked deposition from a halide, a carbonyl or RuO4 too far uphill, by about half of its enthalpy's mean size, so a lack of growth, or etching, may be false even where they agree. This model missed our pass mark against published processes (70% of each outcome right, and temperatures within 50 K, better than guessing their median and 75% in order). So did an earlier version, whose cases guided its changes. It ran at its own doses, on flat faces, and is fitted to no case, but wasn't built blind to any. Growth counted, self-limited or not, at any temperature that the paper tried, unless one foreign solid stayed favoured. The figures are rev-vdW-DF2's. Its new cases are too few for a pass. Of 6 processes that grew the metal, it grew it in 3, but all of those are just old cases with one more dose. In 6 that grew an oxide or a nitride, it grew no metal, but nothing else either. For 7 precursors, its temperatures of decomposition were a mean 219 K from the published ones (42% of the absolute temperature; +162 K with its sign), or 120 K (23%; +40 K) if their carbon can become graphite, against 85 K for guessing their median. Many of the published ones are only upper bounds, and one is disputed. On the old cases, which are no test of the changes, it grew the metal in 19 of the 24 that did (RPBE in 4, and rev-vdW-DF2 in 2 if every adsorbate crowds every other), and wrongly in 3 of the 11 that didn't. It was off by 78 K (16%; +58 K) in 18 lowest reported temperatures of growth, against 47 K for guessing, and by 267 K (50%; +255 K) in 8 of decomposition, or 126 K (24%; +37 K) with graphite, against 86 K. Temperatures outside 50 to 650 °C count as those ends, and without graphite 9 of the 15 precursors didn't decompose below 650 °C. Most of the processes that grew the metal burn the ligands of Ru, Rh or Ir, and none confirms the model's growth from a chloride, or of a silicide or an aluminide. The model also missed our pass mark on published processes for Co, Cu, Ni, Pt, W and four nitrides, with no silicide or aluminide among them. They were listed beforehand, but the model was then changed after runs on closely related cycles, and a few weren't calculated. In rev-vdW-DF2 it grew the metal in 13 of 15 that did (7 if every adsorbate crowds every other, and 4 in RPBE), though two of those were only a Cu precursor's own decomposition. The count stayed at 13 until more of nitrogen's steps were added, which made it 14, but that came after these results had been seen, so the gain is no test. It grew the metal in just 2 of 12 more that had been set aside as poorer tests. It grew a conducting nitride in 2 of 10 that did, and only from 450 °C. Of 28 that gave an oxide, another nitride or nothing, it wrongly grew the conductor in 11 (4 with that crowding), and nothing in 14. With O₂ or O₃ as the only co-reactant, all 12 processes of Co, Cu, Ni and W really gave oxides, but it gave the metal in 7. It was off by a mean 122 K (23% of the absolute temperature; +89 K with its sign) in 11 lowest reported temperatures of growth, most of all on the nitrides, against 79 K for guessing their median. In 11 temperatures of decomposition, many only bounds and none on Cu or Ni, it was off by 264 K (51%; +264 K), or 135 K (26%; +84 K) with graphite, against 66 K. Those figures count as 650 °C the 2 that didn't grow below that, and the 7 that didn't decompose (1 with graphite)."], "members": [{"member": "Mo((CH3)3CN)2(N(CH3)2)2", "note": "The precursor's carbon has no sink in the model's main runs, so any that stays shuts the face, and limits the growth by assumption. A lack of deposition by the precursor alone, or a window's upper end, is therefore no sign that it's stable. In the other limit, if its carbon can also become graphite with no barrier, which may be too easy, the precursor alone first goes on depositing at 550 °C in rev-vdW-DF2. Only bare C atoms and chains become graphite, so any other fragments can jam the face, and delay that by over 100 K. Near or below the simulated amounts of C*, DFT's layers rebuild the face or react, so their saturation is unsure, and a real face may go on reacting.", "rev-vdW-DF2": 0.0, "r²SCAN+rVV10": 0.0, "optB88-vdW": 0.0, "RPBE": 0.0}, {"member": "Mo((CH3)3CN)2Cl2", "note": "The precursor's carbon has no sink in the model's main runs, so any that stays shuts the face, and limits the growth by assumption. A lack of deposition by the precursor alone, or a window's upper end, is therefore no sign that it's stable. In the other limit, if its carbon can also become graphite with no barrier, which may be too easy, the precursor alone first goes on depositing at 625 °C in rev-vdW-DF2. Only bare C atoms and chains become graphite, so any other fragments can jam the face, and delay that by over 100 K.", "rev-vdW-DF2": 0.0, "r²SCAN+rVV10": 0.0, "optB88-vdW": 0.0, "RPBE": 0.0}, {"member": "Mo(C6H6)(CO)3", "note": "The precursor's carbon has no sink in the model's main runs, so any that stays shuts the face, and limits the growth by assumption. A lack of deposition by the precursor alone, or a window's upper end, is therefore no sign that it's stable. In the other limit, if its carbon can also become graphite with no barrier, which may be too easy, the precursor alone first goes on depositing at 225 °C in rev-vdW-DF2. Only bare C atoms and chains become graphite, so any other fragments can jam the face, and delay that by over 100 K. Growth counts as self-limited at 425, 500 to 525 and 575 to 600 °C in optB88-vdW; 200 to 325 °C in RPBE, though it's unlimited at a lower temperature. Only thresholds tell the two apart, so it may still rise in step with the dose.", "rev-vdW-DF2": 0.0, "r²SCAN+rVV10": 0.0, "optB88-vdW": 0.0, "RPBE": 0.0}, {"member": "Mo(C6H6)2", "note": "The precursor's carbon has no sink in the model's main runs, so any that stays shuts the face, and limits the growth by assumption. A lack of deposition by the precursor alone, or a window's upper end, is therefore no sign that it's stable. In the other limit, if its carbon can also become graphite with no barrier, which may be too easy, the precursor alone first goes on depositing at 150 °C in rev-vdW-DF2. Only bare C atoms and chains become graphite, so any other fragments can jam the face, and delay that by over 100 K. Growth counts as self-limited at 175 °C in RPBE, though it's unlimited at a lower temperature. Only thresholds tell the two apart, so it may still rise in step with the dose. ", "rev-vdW-DF2": 0.0, "r²SCAN+rVV10": 0.0, "optB88-vdW": 0.0, "RPBE": 0.0}, {"member": "Mo(CH2CHCH2)4", "note": "As the precursor lands, a ligand already lets go of much of its hold on the metal, so its binding includes that, and its first barriers aren't those of the whole molecule. Whether a search finds such a form is partly chance, and can make similar precursors' binding differ by over 2 eV. The precursor's carbon has no sink in the model's main runs, so any that stays shuts the face, and limits the growth by assumption. A lack of deposition by the precursor alone, or a window's upper end, is therefore no sign that it's stable. In the other limit, if its carbon can also become graphite with no barrier, which may be too easy, the precursor alone first goes on depositing at 225 °C in rev-vdW-DF2. Only bare C atoms and chains become graphite, so any other fragments can jam the face, and delay that by over 100 K.", "rev-vdW-DF2": 0.0, "r²SCAN+rVV10": 0.0, "optB88-vdW": 0.0, "RPBE": 0.0}, {"member": "Mo(CH2CHCH2)Cp(CO)2", "note": "As the precursor lands, a ligand already lets go of much of its hold on the metal, so its binding includes that, and its first barriers aren't those of the whole molecule. Whether a search finds such a form is partly chance, and can make similar precursors' binding differ by over 2 eV. The precursor's carbon has no sink in the model's main runs, so any that stays shuts the face, and limits the growth by assumption. A lack of deposition by the precursor alone, or a window's upper end, is therefore no sign that it's stable. In the other limit, if its carbon can also become graphite with no barrier, which may be too easy, the precursor alone first goes on depositing at 525 °C in rev-vdW-DF2. Only bare C atoms and chains become graphite, so any other fragments can jam the face, and delay that by over 100 K.", "rev-vdW-DF2": 0.0, "r²SCAN+rVV10": 0.0, "optB88-vdW": 0.0, "RPBE": 0.0}, {"member": "Mo(CH2CHCHCH2)3", "note": "As the precursor lands, a ligand already lets go of much of its hold on the metal, so its binding includes that, and its first barriers aren't those of the whole molecule. Whether a search finds such a form is partly chance, and can make similar precursors' binding differ by over 2 eV. The precursor's carbon has no sink in the model's main runs, so any that stays shuts the face, and limits the growth by assumption. A lack of deposition by the precursor alone, or a window's upper end, is therefore no sign that it's stable. In the other limit, if its carbon can also become graphite with no barrier, which may be too easy, the precursor alone first goes on depositing at 125 °C in rev-vdW-DF2. Only bare C atoms and chains become graphite, so any other fragments can jam the face, and delay that by over 100 K.", "rev-vdW-DF2": 0.0, "r²SCAN+rVV10": 0.0, "optB88-vdW": 0.0, "RPBE": 0.0}, {"member": "Mo(CO)6", "note": "The precursor's carbon has no sink in the model's main runs, so any that stays shuts the face, and limits the growth by assumption. A lack of deposition by the precursor alone, or a window's upper end, is therefore no sign that it's stable. In the other limit, if its carbon can also become graphite with no barrier, which may be too easy, the precursor alone first goes on depositing at 125 °C in rev-vdW-DF2. Only bare C atoms and chains become graphite, so any other fragments can jam the face, and delay that by over 100 K. Near or below the simulated amounts of O*, DFT's layers rebuild the face or react, so their saturation is unsure, and a real face may go on reacting.", "rev-vdW-DF2": 0.0, "r²SCAN+rVV10": 0.0, "optB88-vdW": 0.0, "RPBE": 0.0}, {"member": "Mo(N(CH3)2)4", "note": "The precursor's carbon has no sink in the model's main runs, so any that stays shuts the face, and limits the growth by assumption. A lack of deposition by the precursor alone, or a window's upper end, is therefore no sign that it's stable. In the other limit, if its carbon can also become graphite with no barrier, which may be too easy, the precursor alone first goes on depositing at 525 °C in rev-vdW-DF2. Only bare C atoms and chains become graphite, so any other fragments can jam the face, and delay that by over 100 K.", "rev-vdW-DF2": 0.0, "r²SCAN+rVV10": 0.0, "optB88-vdW": 0.0, "RPBE": 0.0}, {"member": "Mo(PF3)6", "rev-vdW-DF2": 0.0, "r²SCAN+rVV10": 0.0, "optB88-vdW": 0.0, "RPBE": 0.0}, {"member": "Mo(PhEt)2", "note": "The precursor's carbon has no sink in the model's main runs, so any that stays shuts the face, and limits the growth by assumption. A lack of deposition by the precursor alone, or a window's upper end, is therefore no sign that it's stable. In the other limit, if its carbon can also become graphite with no barrier, which may be too easy, the precursor alone first goes on depositing at 200 °C in rev-vdW-DF2. Only bare C atoms and chains become graphite, so any other fragments can jam the face, and delay that by over 100 K.", "rev-vdW-DF2": 0.0, "r²SCAN+rVV10": 0.0, "optB88-vdW": 0.0, "RPBE": 0.0}, {"member": "Mo(PhMe)2", "note": "The precursor's carbon has no sink in the model's main runs, so any that stays shuts the face, and limits the growth by assumption. A lack of deposition by the precursor alone, or a window's upper end, is therefore no sign that it's stable. In the other limit, if its carbon can also become graphite with no barrier, which may be too easy, the precursor alone first goes on depositing at 100 °C in rev-vdW-DF2. Only bare C atoms and chains become graphite, so any other fragments can jam the face, and delay that by over 100 K.", "rev-vdW-DF2": 0.0, "r²SCAN+rVV10": 0.0, "optB88-vdW": 0.0, "RPBE": 0.0}, {"member": "Mo(acac)3", "note": "As the precursor lands, a ligand already lets go of much of its hold on the metal, so its binding includes that, and its first barriers aren't those of the whole molecule. Whether a search finds such a form is partly chance, and can make similar precursors' binding differ by over 2 eV. The precursor's carbon has no sink in the model's main runs, so any that stays shuts the face, and limits the growth by assumption. A lack of deposition by the precursor alone, or a window's upper end, is therefore no sign that it's stable. In the other limit, if its carbon can also become graphite with no barrier, which may be too easy, the precursor alone first goes on depositing at 625 °C in rev-vdW-DF2. Only bare C atoms and chains become graphite, so any other fragments can jam the face, and delay that by over 100 K.", "rev-vdW-DF2": 0.0, "r²SCAN+rVV10": 0.0, "optB88-vdW": 0.0, "RPBE": 0.0}, {"member": "MoBr4", "note": "Up to 400 °C the film is etched as MoBr3 in only some functionals (375 to 400 °C in RPBE), so that may be their error. At 375 °C that gas's vapour pressure is about 1e-4 Pa in rev-vdW-DF2, 1e-6 Pa in r²SCAN+rVV10, 1e-5 Pa in optB88-vdW and 1e7 Pa in RPBE.", "rev-vdW-DF2": 0.0, "r²SCAN+rVV10": 0.0, "optB88-vdW": 0.0, "RPBE": 0.0}, {"member": "MoCl4", "note": "Up to 400 °C the film is etched as MoCl3 in only some functionals (375 to 400 °C in RPBE), so that may be their error. At 375 °C that gas's vapour pressure is about 1e-4 Pa in rev-vdW-DF2, 1e-5 Pa in r²SCAN+rVV10, 1e-5 Pa in optB88-vdW and 1e8 Pa in RPBE.", "rev-vdW-DF2": 0.0, "r²SCAN+rVV10": 0.0, "optB88-vdW": 0.0, "RPBE": 0.0}, {"member": "MoCl5", "note": "MoCl4 leaves as fast as its vapour pressure in the model allows at 50 °C in optB88-vdW. That rate is an upper bound, and the pressure can be several powers of ten off, so any etching, onset or end of growth there is unsure. Up to 400 °C the film is etched as MoCl4 in only some functionals (400 °C in RPBE), so that may be their error.", "rev-vdW-DF2": 0.0, "r²SCAN+rVV10": 0.0, "optB88-vdW": 0.0, "RPBE": 0.0}, {"member": "MoCp(CO)2(NO)", "note": "The precursor's carbon has no sink in the model's main runs, so any that stays shuts the face, and limits the growth by assumption. A lack of deposition by the precursor alone, or a window's upper end, is therefore no sign that it's stable. In the other limit, if its carbon can also become graphite with no barrier, which may be too easy, the precursor alone first goes on depositing at 575 °C in rev-vdW-DF2. Only bare C atoms and chains become graphite, so any other fragments can jam the face, and delay that by over 100 K.", "rev-vdW-DF2": 0.0, "r²SCAN+rVV10": 0.0, "optB88-vdW": 0.0, "RPBE": 0.0}, {"member": "MoCp2Cl2", "note": "As the precursor lands, a ligand already lets go of much of its hold on the metal, so its binding includes that, and its first barriers aren't those of the whole molecule. Whether a search finds such a form is partly chance, and can make similar precursors' binding differ by over 2 eV. The precursor's carbon has no sink in the model's main runs, so any that stays shuts the face, and limits the growth by assumption. A lack of deposition by the precursor alone, or a window's upper end, is therefore no sign that it's stable. In the other limit, if its carbon can also become graphite with no barrier, which may be too easy, the precursor alone first goes on depositing at 400 °C in rev-vdW-DF2. Only bare C atoms and chains become graphite, so any other fragments can jam the face, and delay that by over 100 K.", "rev-vdW-DF2": 0.0, "r²SCAN+rVV10": 0.0, "optB88-vdW": 0.0, "RPBE": 0.0}, {"member": "MoF5", "note": "MoF4 leaves as fast as its vapour pressure in the model allows at 100 °C in rev-vdW-DF2; 175 to 225 °C in r²SCAN+rVV10; 150 to 175 °C in optB88-vdW. That rate is an upper bound, and the pressure can be several powers of ten off, so any etching, onset or end of growth there is unsure. Up to 400 °C the film is etched as MoF4 in only some functionals (350 to 400 °C in RPBE), so that may be their error.", "rev-vdW-DF2": 0.0, "r²SCAN+rVV10": 0.0, "optB88-vdW": 0.0, "RPBE": 0.0}, {"member": "MoF6", "rev-vdW-DF2": 0.0, "r²SCAN+rVV10": 0.0, "optB88-vdW": 0.0, "RPBE": 0.0}, {"member": "MoH2(EtCp)2", "note": "As the precursor lands, a ligand already lets go of much of its hold on the metal, so its binding includes that, and its first barriers aren't those of the whole molecule. Whether a search finds such a form is partly chance, and can make similar precursors' binding differ by over 2 eV. The precursor's carbon has no sink in the model's main runs, so any that stays shuts the face, and limits the growth by assumption. A lack of deposition by the precursor alone, or a window's upper end, is therefore no sign that it's stable. In the other limit, if its carbon can also become graphite with no barrier, which may be too easy, the precursor alone first goes on depositing at 200 °C in rev-vdW-DF2. Only bare C atoms and chains become graphite, so any other fragments can jam the face, and delay that by over 100 K.", "rev-vdW-DF2": 0.0, "r²SCAN+rVV10": 0.0, "optB88-vdW": 0.0, "RPBE": 0.0}, {"member": "MoH2Cp2", "note": "As the precursor lands, a ligand already lets go of much of its hold on the metal, so its binding includes that, and its first barriers aren't those of the whole molecule. Whether a search finds such a form is partly chance, and can make similar precursors' binding differ by over 2 eV. The precursor's carbon has no sink in the model's main runs, so any that stays shuts the face, and limits the growth by assumption. A lack of deposition by the precursor alone, or a window's upper end, is therefore no sign that it's stable. In the other limit, if its carbon can also become graphite with no barrier, which may be too easy, the precursor alone first goes on depositing at 75 °C in rev-vdW-DF2. Only bare C atoms and chains become graphite, so any other fragments can jam the face, and delay that by over 100 K.", "rev-vdW-DF2": 0.0, "r²SCAN+rVV10": 0.0, "optB88-vdW": 0.0, "RPBE": 0.0}, {"member": "MoHCp(CO)3", "note": "The precursor's carbon has no sink in the model's main runs, so any that stays shuts the face, and limits the growth by assumption. A lack of deposition by the precursor alone, or a window's upper end, is therefore no sign that it's stable. In the other limit, if its carbon can also become graphite with no barrier, which may be too easy, the precursor alone first goes on depositing at 250 °C in rev-vdW-DF2. Only bare C atoms and chains become graphite, so any other fragments can jam the face, and delay that by over 100 K.", "rev-vdW-DF2": 0.0, "r²SCAN+rVV10": 0.0, "optB88-vdW": 0.0, "RPBE": 0.0}, {"member": "MoI4", "note": "MoI3 leaves as fast as its vapour pressure in the model allows at 400 to 425 °C in rev-vdW-DF2; 425 to 525 °C in r²SCAN+rVV10; 425 to 450 °C in optB88-vdW. That rate is an upper bound, and the pressure can be several powers of ten off, so any etching, onset or end of growth there is unsure. In rev-vdW-DF2 MoI4's dose is over 10,000 times its vapour pressure at 50 to 75 °C, so it would probably just condense there. The model doesn't let it, so any growth there may be false.", "rev-vdW-DF2": 0.0, "r²SCAN+rVV10": 0.0, "optB88-vdW": 0.0, "RPBE": 0.0}, {"member": "MoO2(acac)2", "note": "The precursor's carbon has no sink in the model's main runs, so any that stays shuts the face, and limits the growth by assumption. A lack of deposition by the precursor alone, or a window's upper end, is therefore no sign that it's stable. In the other limit, if its carbon can also become graphite with no barrier, which may be too easy, the precursor alone first goes on depositing at 625 °C in rev-vdW-DF2. Only bare C atoms and chains become graphite, so any other fragments can jam the face, and delay that by over 100 K.", "rev-vdW-DF2": 0.0, "r²SCAN+rVV10": 0.0, "optB88-vdW": 0.0, "RPBE": 0.0}, {"member": "MoO2Br2", "note": "Near or below the simulated amounts of O*, DFT's layers rebuild the face or react, so their saturation is unsure, and a real face may go on reacting.", "rev-vdW-DF2": 0.0, "r²SCAN+rVV10": 0.0, "optB88-vdW": 0.0, "RPBE": 0.0}, {"member": "MoO2Cl2", "note": "Near or below the simulated amounts of O*, DFT's layers rebuild the face or react, so their saturation is unsure, and a real face may go on reacting.", "rev-vdW-DF2": 0.0, "r²SCAN+rVV10": 0.0, "optB88-vdW": 0.0, "RPBE": 0.0}, {"member": "MoO2F2", "note": "Near or below the simulated amounts of O*, DFT's layers rebuild the face or react, so their saturation is unsure, and a real face may go on reacting.", "rev-vdW-DF2": 0.0, "r²SCAN+rVV10": 0.0, "optB88-vdW": 0.0, "RPBE": 0.0}, {"member": "MoO2I2", "note": "In rev-vdW-DF2 MoO2I2's dose is over 10,000 times its vapour pressure at 50 to 75 °C, so it would probably just condense there. The model doesn't let it, so any growth there may be false. Near or below the simulated amounts of O*, DFT's layers rebuild the face or react, so their saturation is unsure, and a real face may go on reacting.", "rev-vdW-DF2": 0.0, "r²SCAN+rVV10": 0.0, "optB88-vdW": 0.0, "RPBE": 0.0}, {"member": "MoOCl3", "note": "MoCl3 or MoCl4 or MoOCl2 leaves as fast as its vapour pressure in the model allows at 50 to 150 and 350 to 375 °C in optB88-vdW. That rate is an upper bound, and the pressure can be several powers of ten off, so any etching, onset or end of growth there is unsure. Up to 400 °C the film is etched as MoO2Cl2 in only some functionals (325 °C in RPBE), so that may be their error. Up to 400 °C the film is etched as MoCl4 in only some functionals (350 to 400 °C in RPBE), so that may be their error. Near or below the simulated amounts of O*, DFT's layers rebuild the face or react, so their saturation is unsure, and a real face may go on reacting.", "rev-vdW-DF2": 0.0, "r²SCAN+rVV10": 0.0, "optB88-vdW": 0.0, "RPBE": 0.0}, {"member": "MoOCl4", "note": "Near or below the simulated amounts of O*, DFT's layers rebuild the face or react, so their saturation is unsure, and a real face may go on reacting.", "rev-vdW-DF2": 0.0, "r²SCAN+rVV10": 0.0, "optB88-vdW": 0.0, "RPBE": 0.0}, {"member": "MoOF4", "note": "Up to 400 °C the film is etched as MoF4 in only some functionals (400 °C in RPBE), so that may be their error. Near or below the simulated amounts of O*, DFT's layers rebuild the face or react, so their saturation is unsure, and a real face may go on reacting.", "rev-vdW-DF2": 0.0, "r²SCAN+rVV10": 0.0, "optB88-vdW": 0.0, "RPBE": 0.0}], "agreement": {"margin": 25.0, "all methods but RPBE": {"on_each_member's_sign": {"agree": 0, "disagree": 0, "too_close_to_tell": 32}, "on_each_pair's_order": {"agree": 0, "disagree": 0, "too_close_to_tell": 496}}, "all methods": {"on_each_member's_sign": {"agree": 0, "disagree": 0, "too_close_to_tell": 32}, "on_each_pair's_order": {"agree": 0, "disagree": 0, "too_close_to_tell": 496}}, "r²SCAN+rVV10 against rev-vdW-DF2": {"on_each_member's_sign": {"agree": 0, "disagree": 0, "too_close_to_tell": 32}, "on_each_pair's_order": {"agree": 0, "disagree": 0, "too_close_to_tell": 496}, "mean_difference": 0.0, "mean_absolute_difference_as_percent_of_the_mean_size": null, "mean_absolute_difference_in_changes_between_members_as_percent_of_their_mean_size": null}, "optB88-vdW against rev-vdW-DF2": {"on_each_member's_sign": {"agree": 0, "disagree": 0, "too_close_to_tell": 32}, "on_each_pair's_order": {"agree": 0, "disagree": 0, "too_close_to_tell": 496}, "mean_difference": 0.0, "mean_absolute_difference_as_percent_of_the_mean_size": null, "mean_absolute_difference_in_changes_between_members_as_percent_of_their_mean_size": null}, "RPBE against rev-vdW-DF2": {"on_each_member's_sign": {"agree": 0, "disagree": 0, "too_close_to_tell": 32}, "on_each_pair's_order": {"agree": 0, "disagree": 0, "too_close_to_tell": 496}, "mean_difference": 0.0, "mean_absolute_difference_as_percent_of_the_mean_size": null, "mean_absolute_difference_in_changes_between_members_as_percent_of_their_mean_size": null}}}]}